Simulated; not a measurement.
{"series": "Thermal ALD on Rh(111) with N2O", "what_changes": "the metal's precursor", "about": "These values are gathered from the members' own records, and the series may have further members that aren't given here. A pair of members is compared in the methods that have both. The methods disagree on it if two put it in opposite orders, each by more than any stated margin, and it's otherwise too close to tell if one is within that margin. Signs are counted likewise. A percentage is null where the mean size is within the margin. Agreement between methods doesn't show that they're right.", "quantities": [{"quantity": "the lowest temperature at which the film grows, limited or not, in K", "methods_and_checks": ["Our own mean-field simulations of thermal ALD on one face of the film, every 25 °C from 50 to 650 °C, with rate constants from plane-wave DFT: rev-vdW-DF2's structures and vibrations, and each functional's single points. Doses are 10 Pa of the precursor for 2 s and 100 Pa of each co-reactant for 10 s. optB88-vdW is close kin to rev-vdW-DF2, and RPBE has no dispersion, which can give a molecule a false barrier to landing. The model has only the film's own surface and buries free carbon only where a quantity says so, so it can miss the decomposition that ends a real window. It assumes that by-products never return, so that an uphill cycle can run, that a dose of Si or B limits itself, and that just one layer of a compound film can react in a cycle, and mixes freely. It also assumes that H and a co-reactant's own species don't crowd the precursor's, though in DFT's layers they do. Many windows rest on that, so a note gives rev-vdW-DF2's value with shared crowding where it differs. Each cycle has its own list of steps, whose choice can change a carbon-bearing precursor's growth hundreds of times, and decide whether there is any. A full layer can jam, since a step's products need their whole size in it, which can give a false lack of growth. Growth can be very sensitive to those sizes: making one residue 7% smaller cut one cycle's a hundredfold, and giving fragments that differ only in H their own sizes, in place of one, moved some onsets by over 200 K, in several functionals alike. Growth counts as the film's where it's near its composition, the precursor doesn't go on depositing with its residues, and no one foreign solid stays favoured, with over one atom a nm² of its foreign elements on the face, through all the doses (in unlimited growth, the precursor's) of the last cycle, or of most of the last ones where they swing. One usually is after some dose, so a real film may be impure. Growth doesn't count as self-limited where a longer dose of the precursor, or of a co-reactant with Al or Zn, was found to raise the deposit steeply, to several layers. All four functionals put every checked deposition from a halide, a carbonyl or RuO4 too far uphill, by about half of its enthalpy's mean size, so a lack of growth, or etching, may be false even where they agree. This model missed our pass mark against published processes (70% of each outcome right, and temperatures within 50 K, better than guessing their median and 75% in order). So did an earlier version, whose cases guided its changes. It ran at its own doses, on flat faces, and is fitted to no case, but wasn't built blind to any. Growth counted, self-limited or not, at any temperature that the paper tried, unless one foreign solid stayed favoured. The figures are rev-vdW-DF2's. Its new cases are too few for a pass. Of 6 processes that grew the metal, it grew it in 3, but all of those are just old cases with one more dose. In 6 that grew an oxide or a nitride, it grew no metal, but nothing else either. For 7 precursors, its temperatures of decomposition were a mean 219 K from the published ones (42% of the absolute temperature; +162 K with its sign), or 120 K (23%; +40 K) if their carbon can become graphite, against 85 K for guessing their median. Many of the published ones are only upper bounds, and one is disputed. On the old cases, which are no test of the changes, it grew the metal in 19 of the 24 that did (RPBE in 4, and rev-vdW-DF2 in 2 if every adsorbate crowds every other), and wrongly in 3 of the 11 that didn't. It was off by 78 K (16%; +58 K) in 18 lowest reported temperatures of growth, against 47 K for guessing, and by 267 K (50%; +255 K) in 8 of decomposition, or 126 K (24%; +37 K) with graphite, against 86 K. Temperatures outside 50 to 650 °C count as those ends, and without graphite 9 of the 15 precursors didn't decompose below 650 °C. Most of the processes that grew the metal burn the ligands of Ru, Rh or Ir, and none confirms the model's growth from a chloride, or of a silicide or an aluminide. The model also missed our pass mark on published processes for Co, Cu, Ni, Pt, W and four nitrides, with no silicide or aluminide among them. They were listed beforehand, but the model was then changed after runs on closely related cycles, and a few weren't calculated. In rev-vdW-DF2 it grew the metal in 13 of 15 that did (7 if every adsorbate crowds every other, and 4 in RPBE), though two of those were only a Cu precursor's own decomposition. The count stayed at 13 until more of nitrogen's steps were added, which made it 14, but that came after these results had been seen, so the gain is no test. It grew the metal in just 2 of 12 more that had been set aside as poorer tests. It grew a conducting nitride in 2 of 10 that did, and only from 450 °C. Of 28 that gave an oxide, another nitride or nothing, it wrongly grew the conductor in 11 (4 with that crowding), and nothing in 14. With O₂ or O₃ as the only co-reactant, all 12 processes of Co, Cu, Ni and W really gave oxides, but it gave the metal in 7. It was off by a mean 122 K (23% of the absolute temperature; +89 K with its sign) in 11 lowest reported temperatures of growth, most of all on the nitrides, against 79 K for guessing their median. In 11 temperatures of decomposition, many only bounds and none on Cu or Ni, it was off by 264 K (51%; +264 K), or 135 K (26%; +84 K) with graphite, against 66 K. Those figures count as 650 °C the 2 that didn't grow below that, and the 7 that didn't decompose (1 with graphite)."], "members": [{"member": "Rh(C2H4)2(acac)", "note": "None up to 923 K in RPBE. With shared crowding, 723 K. The cycles already deposit from 423 K in rev-vdW-DF2 (solid C), 448 K in r²SCAN+rVV10 (solid C) and 423 K in optB88-vdW (solid C), and only the favouring of that solid keeps this from counting. How much of it would form wasn't calculated. At 350 °C rev-vdW-DF2 favours solid C after Rh(C2H4)2(acac), by 1.04 eV an atom; and RhO2 after N2O, by 0.07 eV an atom. The model keeps such atoms on top, for another dose to remove, so a real film may be less pure, or that solid. The precursor's carbon has no sink in the model's main runs, so any that stays shuts the face, and limits the growth by assumption. A lack of deposition by the precursor alone, or a window's upper end, is therefore no sign that it's stable. Only bare C atoms and chains become graphite, so any other fragments can jam the face, and delay that by over 100 K.", "rev-vdW-DF2": 548.0, "r²SCAN+rVV10": 573.0, "optB88-vdW": 523.0}, {"member": "Rh(C2H4)2Cp", "note": "None up to 923 K in RPBE. With shared crowding, 598 K. The cycles already deposit from 473 K in rev-vdW-DF2 (solid C), 523 K in r²SCAN+rVV10 (solid C) and 423 K in optB88-vdW (solid C), and only the favouring of that solid keeps this from counting. How much of it would form wasn't calculated. At 350 °C rev-vdW-DF2 favours solid C after Rh(C2H4)2Cp, by 0.72 eV an atom; and RhO2 after N2O, by 0.07 eV an atom. The model keeps such atoms on top, for another dose to remove, so a real film may be less pure, or that solid. The precursor's carbon has no sink in the model's main runs, so any that stays shuts the face, and limits the growth by assumption. A lack of deposition by the precursor alone, or a window's upper end, is therefore no sign that it's stable. In the other limit, if its carbon can also become graphite with no barrier, which may be too easy, the precursor alone first goes on depositing at 350 °C in rev-vdW-DF2. Only bare C atoms and chains become graphite, so any other fragments can jam the face, and delay that by over 100 K.", "rev-vdW-DF2": 548.0, "r²SCAN+rVV10": 598.0, "optB88-vdW": 523.0}, {"member": "Rh(CH2CHCH2)(CO)2", "note": "None up to 923 K in rev-vdW-DF2, r²SCAN+rVV10, optB88-vdW and RPBE. The cycles already deposit from 473 K in rev-vdW-DF2 (solid C), 498 K in r²SCAN+rVV10 (solid C), 448 K in optB88-vdW (solid C) and 473 K in RPBE (solid C), and only the favouring of that solid keeps this from counting. How much of it would form wasn't calculated. The precursor's carbon has no sink in the model's main runs, so any that stays shuts the face, and limits the growth by assumption. A lack of deposition by the precursor alone, or a window's upper end, is therefore no sign that it's stable. In the other limit, if its carbon can also become graphite with no barrier, which may be too easy, the precursor alone first goes on depositing at 200 °C in rev-vdW-DF2. Only bare C atoms and chains become graphite, so any other fragments can jam the face, and delay that by over 100 K."}, {"member": "Rh(CH2CHCH2)3", "note": "With shared crowding, 573 K. The cycles already deposit from 498 K in rev-vdW-DF2 (solid C), 523 K in r²SCAN+rVV10 (solid C), 473 K in optB88-vdW (solid C) and 573 K in RPBE (solid C), and only the favouring of that solid keeps this from counting. How much of it would form wasn't calculated. At 350 °C rev-vdW-DF2 favours solid C after Rh(CH2CHCH2)3, by 1.14 eV an atom; and RhO2 after N2O, by 0.07 eV an atom. The model keeps such atoms on top, for another dose to remove, so a real film may be less pure, or that solid. As the precursor lands, a ligand already lets go of much of its hold on the metal, so its binding includes that, and its first barriers aren't those of the whole molecule. Whether a search finds such a form is partly chance, and can make similar precursors' binding differ by over 2 eV. The precursor's carbon has no sink in the model's main runs, so any that stays shuts the face, and limits the growth by assumption. A lack of deposition by the precursor alone, or a window's upper end, is therefore no sign that it's stable. In the other limit, if its carbon can also become graphite with no barrier, which may be too easy, the precursor alone first goes on depositing at 175 °C in rev-vdW-DF2. Only bare C atoms and chains become graphite, so any other fragments can jam the face, and delay that by over 100 K.", "rev-vdW-DF2": 548.0, "r²SCAN+rVV10": 573.0, "optB88-vdW": 523.0, "RPBE": 648.0}, {"member": "Rh(CH2CHCHCH2)Cp", "note": "With shared crowding, 623 K. The cycles already deposit from 473 K in rev-vdW-DF2 (solid C), 523 K in r²SCAN+rVV10 (solid C), 473 K in optB88-vdW (solid C) and 548 K in RPBE (solid C), and only the favouring of that solid keeps this from counting. How much of it would form wasn't calculated. At 350 °C rev-vdW-DF2 favours solid C after Rh(CH2CHCHCH2)Cp, by 0.94 eV an atom; and RhO2 after N2O, by 0.07 eV an atom. The model keeps such atoms on top, for another dose to remove, so a real film may be less pure, or that solid. As the precursor lands, a ligand already lets go of much of its hold on the metal, so its binding includes that, and its first barriers aren't those of the whole molecule. Whether a search finds such a form is partly chance, and can make similar precursors' binding differ by over 2 eV. The precursor's carbon has no sink in the model's main runs, so any that stays shuts the face, and limits the growth by assumption. A lack of deposition by the precursor alone, or a window's upper end, is therefore no sign that it's stable. In the other limit, if its carbon can also become graphite with no barrier, which may be too easy, the precursor alone first goes on depositing at 450 °C in rev-vdW-DF2. Only bare C atoms and chains become graphite, so any other fragments can jam the face, and delay that by over 100 K.", "rev-vdW-DF2": 548.0, "r²SCAN+rVV10": 598.0, "optB88-vdW": 523.0, "RPBE": 673.0}, {"member": "Rh(EtCp)(CO)2", "note": "None up to 923 K in RPBE. With shared crowding, 673 K. The cycles already deposit from 498 K in rev-vdW-DF2 (solid C), 548 K in r²SCAN+rVV10 (solid C), 423 K in optB88-vdW (solid C) and 348 K in RPBE (solid C), and only the favouring of that solid keeps this from counting. How much of it would form wasn't calculated. At 350 °C rev-vdW-DF2 favours solid C after Rh(EtCp)(CO)2, by 0.84 eV an atom; and RhO2 after N2O, by 0.07 eV an atom. The model keeps such atoms on top, for another dose to remove, so a real film may be less pure, or that solid. The precursor's carbon has no sink in the model's main runs, so any that stays shuts the face, and limits the growth by assumption. A lack of deposition by the precursor alone, or a window's upper end, is therefore no sign that it's stable. In the other limit, if its carbon can also become graphite with no barrier, which may be too easy, the precursor alone first goes on depositing at 325 °C in rev-vdW-DF2. Only bare C atoms and chains become graphite, so any other fragments can jam the face, and delay that by over 100 K. Growth counts as self-limited at 125 °C in RPBE, though it's unlimited at a lower temperature. Only thresholds tell the two apart, so it may still rise in step with the dose. Such swings need the model's uniform layer, and may not be real.", "rev-vdW-DF2": 548.0, "r²SCAN+rVV10": 598.0, "optB88-vdW": 523.0}, {"member": "Rh(EtCp)(chd)", "note": "None up to 923 K in RPBE. With shared crowding, 598 K. The cycles already deposit from 473 K in rev-vdW-DF2 (solid C), 523 K in r²SCAN+rVV10 (solid C) and 473 K in optB88-vdW (solid C), and only the favouring of that solid keeps this from counting. How much of it would form wasn't calculated. At 350 °C rev-vdW-DF2 favours solid C after Rh(EtCp)(chd), by 0.73 eV an atom; and RhO2 after N2O, by 0.07 eV an atom. The model keeps such atoms on top, for another dose to remove, so a real film may be less pure, or that solid. The precursor's carbon has no sink in the model's main runs, so any that stays shuts the face, and limits the growth by assumption. A lack of deposition by the precursor alone, or a window's upper end, is therefore no sign that it's stable. In the other limit, if its carbon can also become graphite with no barrier, which may be too easy, the precursor alone first goes on depositing at 325 °C in rev-vdW-DF2. Only bare C atoms and chains become graphite, so any other fragments can jam the face, and delay that by over 100 K.", "rev-vdW-DF2": 548.0, "r²SCAN+rVV10": 598.0, "optB88-vdW": 523.0}, {"member": "Rh(EtCp)(cod)", "note": "None up to 923 K in RPBE. With shared crowding, 598 K. The cycles already deposit from 498 K in rev-vdW-DF2 (solid C), 548 K in r²SCAN+rVV10 (solid C) and 473 K in optB88-vdW (solid C), and only the favouring of that solid keeps this from counting. How much of it would form wasn't calculated. At 350 °C rev-vdW-DF2 favours solid C after Rh(EtCp)(cod), by 0.76 eV an atom; and RhO2 after N2O, by 0.07 eV an atom. The model keeps such atoms on top, for another dose to remove, so a real film may be less pure, or that solid. The precursor's carbon has no sink in the model's main runs, so any that stays shuts the face, and limits the growth by assumption. A lack of deposition by the precursor alone, or a window's upper end, is therefore no sign that it's stable. In the other limit, if its carbon can also become graphite with no barrier, which may be too easy, the precursor alone first goes on depositing at 325 °C in rev-vdW-DF2. Only bare C atoms and chains become graphite, so any other fragments can jam the face, and delay that by over 100 K. At 250 °C in r²SCAN+rVV10 the cycles don't settle, but swing, and their mean is given. Such swings need the model's uniform layer, and may not be real.", "rev-vdW-DF2": 548.0, "r²SCAN+rVV10": 598.0, "optB88-vdW": 523.0}, {"member": "Rh(Me-amd)(CO)2", "note": "None up to 923 K in r²SCAN+rVV10. The cycles already deposit from 498 K in rev-vdW-DF2 (solid C), 498 K in r²SCAN+rVV10 (solid C) and 498 K in optB88-vdW (solid C), and only the favouring of that solid keeps this from counting. How much of it would form wasn't calculated. At 300 °C rev-vdW-DF2 favours solid C after Rh(Me-amd)(CO)2, by 1.10 eV an atom; and RhO2 after N2O, by 0.05 eV an atom. The model keeps such atoms on top, for another dose to remove, so a real film may be less pure, or that solid. Its outcome depends on steps whose tops weren't found. The precursor's carbon has no sink in the model's main runs, so any that stays shuts the face, and limits the growth by assumption. A lack of deposition by the precursor alone, or a window's upper end, is therefore no sign that it's stable. In the other limit, if its carbon can also become graphite with no barrier, which may be too easy, the precursor alone first goes on depositing at 275 °C in rev-vdW-DF2. Only bare C atoms and chains become graphite, so any other fragments can jam the face, and delay that by over 100 K. Only thresholds tell the two apart, so it may still rise in step with the dose. At 200 °C in rev-vdW-DF2, where no growth is given, Rh starts to deposit within 200 more cycles, though perhaps not as the pure film. A functional was run so long at one temperature at most, so growth may start late at others too. Such swings need the model's uniform layer, and may not be real.", "rev-vdW-DF2": 573.0, "optB88-vdW": 548.0, "RPBE": 348.0}, {"member": "Rh(MeCp)(chd)", "note": "None up to 923 K in RPBE. With shared crowding, 698 K. The cycles already deposit from 473 K in rev-vdW-DF2 (solid C), 523 K in r²SCAN+rVV10 (solid C) and 473 K in optB88-vdW (solid C), and only the favouring of that solid keeps this from counting. How much of it would form wasn't calculated. At 350 °C rev-vdW-DF2 favours solid C after Rh(MeCp)(chd), by 0.75 eV an atom; and RhO2 after N2O, by 0.07 eV an atom. The model keeps such atoms on top, for another dose to remove, so a real film may be less pure, or that solid. The precursor's carbon has no sink in the model's main runs, so any that stays shuts the face, and limits the growth by assumption. A lack of deposition by the precursor alone, or a window's upper end, is therefore no sign that it's stable. In the other limit, if its carbon can also become graphite with no barrier, which may be too easy, the precursor alone first goes on depositing at 375 °C in rev-vdW-DF2. Only bare C atoms and chains become graphite, so any other fragments can jam the face, and delay that by over 100 K. At 200 °C in rev-vdW-DF2; 250 °C in r²SCAN+rVV10 the cycles don't settle, but swing, and their mean is given. Such swings need the model's uniform layer, and may not be real.", "rev-vdW-DF2": 548.0, "r²SCAN+rVV10": 598.0, "optB88-vdW": 523.0}, {"member": "Rh(acac)(CO)2", "note": "None up to 923 K in optB88-vdW. With shared crowding, 523 K. The cycles already deposit from 423 K in rev-vdW-DF2 (solid C), 473 K in r²SCAN+rVV10 (solid C), 423 K in optB88-vdW (solid C) and 573 K in RPBE (solid C), and only the favouring of that solid keeps this from counting. How much of it would form wasn't calculated. At 275 °C rev-vdW-DF2 favours solid C after Rh(acac)(CO)2, by 1.15 eV an atom. The model keeps such atoms on top, for another dose to remove, so a real film may be less pure, or that solid. The precursor's carbon has no sink in the model's main runs, so any that stays shuts the face, and limits the growth by assumption. A lack of deposition by the precursor alone, or a window's upper end, is therefore no sign that it's stable. Only bare C atoms and chains become graphite, so any other fragments can jam the face, and delay that by over 100 K.", "rev-vdW-DF2": 548.0, "r²SCAN+rVV10": 573.0, "RPBE": 623.0}, {"member": "Rh(acac)(cod)", "note": "None up to 923 K in RPBE. With shared crowding, 723 K. The cycles already deposit from 498 K in rev-vdW-DF2 (solid C), 548 K in r²SCAN+rVV10 (solid C) and 448 K in optB88-vdW (solid C), and only the favouring of that solid keeps this from counting. How much of it would form wasn't calculated. At 350 °C rev-vdW-DF2 favours solid C after Rh(acac)(cod), by 0.74 eV an atom; and RhO2 after N2O, by 0.07 eV an atom. The model keeps such atoms on top, for another dose to remove, so a real film may be less pure, or that solid. The precursor's carbon has no sink in the model's main runs, so any that stays shuts the face, and limits the growth by assumption. A lack of deposition by the precursor alone, or a window's upper end, is therefore no sign that it's stable. In the other limit, if its carbon can also become graphite with no barrier, which may be too easy, the precursor alone first goes on depositing at 375 °C in rev-vdW-DF2. Only bare C atoms and chains become graphite, so any other fragments can jam the face, and delay that by over 100 K. Such swings need the model's uniform layer, and may not be real.", "rev-vdW-DF2": 548.0, "r²SCAN+rVV10": 598.0, "optB88-vdW": 523.0}, {"member": "Rh(acac)3", "note": "None up to 923 K in RPBE. With shared crowding, 723 K. The cycles already deposit from 473 K in rev-vdW-DF2 (solid C), 498 K in r²SCAN+rVV10 (solid C) and 448 K in optB88-vdW (solid C), and only the favouring of that solid keeps this from counting. How much of it would form wasn't calculated. At 350 °C rev-vdW-DF2 favours solid C after Rh(acac)3, by 0.84 eV an atom; and RhO2 after N2O, by 0.07 eV an atom. The model keeps such atoms on top, for another dose to remove, so a real film may be less pure, or that solid. The precursor's carbon has no sink in the model's main runs, so any that stays shuts the face, and limits the growth by assumption. A lack of deposition by the precursor alone, or a window's upper end, is therefore no sign that it's stable. Only bare C atoms and chains become graphite, so any other fragments can jam the face, and delay that by over 100 K.", "rev-vdW-DF2": 548.0, "r²SCAN+rVV10": 573.0, "optB88-vdW": 523.0}, {"member": "Rh(cod)Cp", "note": "None up to 923 K in RPBE. With shared crowding, 698 K. The cycles already deposit from 498 K in rev-vdW-DF2 (solid C), 548 K in r²SCAN+rVV10 (solid C) and 473 K in optB88-vdW (solid C), and only the favouring of that solid keeps this from counting. How much of it would form wasn't calculated. At 350 °C rev-vdW-DF2 favours solid C after Rh(cod)Cp, by 0.73 eV an atom; and RhO2 after N2O, by 0.07 eV an atom. The model keeps such atoms on top, for another dose to remove, so a real film may be less pure, or that solid. The precursor's carbon has no sink in the model's main runs, so any that stays shuts the face, and limits the growth by assumption. A lack of deposition by the precursor alone, or a window's upper end, is therefore no sign that it's stable. In the other limit, if its carbon can also become graphite with no barrier, which may be too easy, the precursor alone first goes on depositing at 375 °C in rev-vdW-DF2. Only bare C atoms and chains become graphite, so any other fragments can jam the face, and delay that by over 100 K. At 250 °C in r²SCAN+rVV10 the cycles don't settle, but swing, and their mean is given. Such swings need the model's uniform layer, and may not be real.", "rev-vdW-DF2": 548.0, "r²SCAN+rVV10": 598.0, "optB88-vdW": 523.0}, {"member": "Rh(hfac)(CO)2", "note": "None up to 923 K in RPBE. With shared crowding, 723 K. At 300 °C rev-vdW-DF2 favours solid C after Rh(hfac)(CO)2, by 0.35 eV an atom; and RhO2 after N2O, by 0.03 eV an atom. The model keeps such atoms on top, for another dose to remove, so a real film may be less pure, or that solid. The precursor's carbon has no sink in the model's main runs, so any that stays shuts the face, and limits the growth by assumption. A lack of deposition by the precursor alone, or a window's upper end, is therefore no sign that it's stable. In the other limit, if its carbon can also become graphite with no barrier, which may be too easy, the precursor alone still stops up to 650 °C in rev-vdW-DF2. Other residues, or fragments that don't reach bare C, can still shut the face, so that is no sign of stability either. ", "rev-vdW-DF2": 473.0, "r²SCAN+rVV10": 498.0, "optB88-vdW": 473.0}, {"member": "RhCp(CO)2", "note": "With shared crowding, 798 K. The cycles already deposit from 473 K in rev-vdW-DF2 (solid C), 523 K in r²SCAN+rVV10 (solid C), 423 K in optB88-vdW (solid C) and 548 K in RPBE (solid C), and only the favouring of that solid keeps this from counting. How much of it would form wasn't calculated. At 350 °C rev-vdW-DF2 favours solid C after RhCp(CO)2, by 0.85 eV an atom; and RhO2 after N2O, by 0.07 eV an atom. The model keeps such atoms on top, for another dose to remove, so a real film may be less pure, or that solid. The precursor's carbon has no sink in the model's main runs, so any that stays shuts the face, and limits the growth by assumption. A lack of deposition by the precursor alone, or a window's upper end, is therefore no sign that it's stable. In the other limit, if its carbon can also become graphite with no barrier, which may be too easy, the precursor alone first goes on depositing at 400 °C in rev-vdW-DF2. Only bare C atoms and chains become graphite, so any other fragments can jam the face, and delay that by over 100 K.", "rev-vdW-DF2": 548.0, "r²SCAN+rVV10": 598.0, "optB88-vdW": 523.0, "RPBE": 673.0}, {"member": "RhH(CO)4", "note": "Perhaps lower in rev-vdW-DF2, r²SCAN+rVV10, optB88-vdW and RPBE. The precursor's carbon has no sink in the model's main runs, so any that stays shuts the face, and limits the growth by assumption. A lack of deposition by the precursor alone, or a window's upper end, is therefore no sign that it's stable. In the other limit, if its carbon can also become graphite with no barrier, which may be too easy, the precursor alone first goes on depositing at 75 °C in rev-vdW-DF2. Only bare C atoms and chains become graphite, so any other fragments can jam the face, and delay that by over 100 K.", "rev-vdW-DF2": 323.0, "r²SCAN+rVV10": 323.0, "optB88-vdW": 323.0, "RPBE": 323.0}, {"member": "RhH(PF3)4", "note": "None up to 923 K in r²SCAN+rVV10 and RPBE. Perhaps lower in rev-vdW-DF2 and optB88-vdW. With shared crowding, none. The cycles already deposit from 323 K in r²SCAN+rVV10 (solid Rh2P), and only the favouring of that solid keeps this from counting. How much of it would form wasn't calculated. Only thresholds tell the two apart, so it may still rise in step with the dose.", "rev-vdW-DF2": 323.0, "optB88-vdW": 323.0}, {"member": "[RhCl(CO)2]2", "note": "The precursor's carbon has no sink in the model's main runs, so any that stays shuts the face, and limits the growth by assumption. A lack of deposition by the precursor alone, or a window's upper end, is therefore no sign that it's stable. In the other limit, if its carbon can also become graphite with no barrier, which may be too easy, the precursor alone first goes on depositing at 250 °C in rev-vdW-DF2. Only bare C atoms and chains become graphite, so any other fragments can jam the face, and delay that by over 100 K. RhCl3 (which is assumed to be as volatile as RhI3) leaves as fast as its vapour pressure in the model allows at 475 to 650 °C in rev-vdW-DF2; 550 to 650 °C in r²SCAN+rVV10; 525 to 650 °C in optB88-vdW. That rate is an upper bound, and the pressure can be several powers of ten off, so any etching, onset or end of growth there is unsure.", "rev-vdW-DF2": 523.0, "r²SCAN+rVV10": 573.0, "optB88-vdW": 498.0, "RPBE": 423.0}, {"member": "[RhCl(PF3)2]2", "note": "The cycles already deposit from 698 K in rev-vdW-DF2 (solid RhO2) and 698 K in optB88-vdW (solid RhO2), and only the favouring of that solid keeps this from counting. How much of it would form wasn't calculated. RhCl3 (which is assumed to be as volatile as RhI3) leaves as fast as its vapour pressure in the model allows at 550 to 625 °C in r²SCAN+rVV10; 525 °C in optB88-vdW. That rate is an upper bound, and the pressure can be several powers of ten off, so any etching, onset or end of growth there is unsure. ", "rev-vdW-DF2": 748.0, "r²SCAN+rVV10": 773.0, "optB88-vdW": 773.0, "RPBE": 548.0}], "agreement": {"all methods but RPBE": {"on_each_member's_sign": {"agree": 19, "disagree": 0}, "on_each_pair's_order": {"agree": 64, "disagree": 0, "too_close_to_tell": 105}}, "all methods": {"on_each_member's_sign": {"agree": 19, "disagree": 0}, "on_each_pair's_order": {"agree": 58, "disagree": 5, "too_close_to_tell": 107}}, "optB88-vdW against rev-vdW-DF2": {"on_each_member's_sign": {"agree": 18, "disagree": 0}, "on_each_pair's_order": {"agree": 61, "disagree": 0, "too_close_to_tell": 92}, "mean_difference": -18.1, "mean_absolute_difference_as_percent_of_the_mean_size": 3.9, "mean_absolute_difference_in_changes_between_members_as_percent_of_their_mean_size": 14.9}, "r²SCAN+rVV10 against rev-vdW-DF2": {"on_each_member's_sign": {"agree": 17, "disagree": 0}, "on_each_pair's_order": {"agree": 45, "disagree": 0, "too_close_to_tell": 91}, "mean_difference": 38.2, "mean_absolute_difference_as_percent_of_the_mean_size": 7.1, "mean_absolute_difference_in_changes_between_members_as_percent_of_their_mean_size": 26.4}, "RPBE against rev-vdW-DF2": {"on_each_member's_sign": {"agree": 8, "disagree": 0}, "on_each_pair's_order": {"agree": 8, "disagree": 5, "too_close_to_tell": 15}, "mean_difference": -12.5, "mean_absolute_difference_as_percent_of_the_mean_size": 21.8, "mean_absolute_difference_in_changes_between_members_as_percent_of_their_mean_size": 147.3}}}, {"quantity": "the lowest temperature at which the precursor by itself goes on depositing its metal, or a carbide, nitride, oxide or phosphide of it, in K", "methods_and_checks": ["Our own mean-field simulations of thermal ALD on one face of the film, every 25 °C from 50 to 650 °C, with rate constants from plane-wave DFT: rev-vdW-DF2's structures and vibrations, and each functional's single points. Doses are 10 Pa of the precursor for 2 s and 100 Pa of each co-reactant for 10 s. optB88-vdW is close kin to rev-vdW-DF2, and RPBE has no dispersion, which can give a molecule a false barrier to landing. The model has only the film's own surface and buries free carbon only where a quantity says so, so it can miss the decomposition that ends a real window. It assumes that by-products never return, so that an uphill cycle can run, that a dose of Si or B limits itself, and that just one layer of a compound film can react in a cycle, and mixes freely. It also assumes that H and a co-reactant's own species don't crowd the precursor's, though in DFT's layers they do. Many windows rest on that, so a note gives rev-vdW-DF2's value with shared crowding where it differs. Each cycle has its own list of steps, whose choice can change a carbon-bearing precursor's growth hundreds of times, and decide whether there is any. A full layer can jam, since a step's products need their whole size in it, which can give a false lack of growth. Growth can be very sensitive to those sizes: making one residue 7% smaller cut one cycle's a hundredfold, and giving fragments that differ only in H their own sizes, in place of one, moved some onsets by over 200 K, in several functionals alike. Growth counts as the film's where it's near its composition, the precursor doesn't go on depositing with its residues, and no one foreign solid stays favoured, with over one atom a nm² of its foreign elements on the face, through all the doses (in unlimited growth, the precursor's) of the last cycle, or of most of the last ones where they swing. One usually is after some dose, so a real film may be impure. Growth doesn't count as self-limited where a longer dose of the precursor, or of a co-reactant with Al or Zn, was found to raise the deposit steeply, to several layers. All four functionals put every checked deposition from a halide, a carbonyl or RuO4 too far uphill, by about half of its enthalpy's mean size, so a lack of growth, or etching, may be false even where they agree. This model missed our pass mark against published processes (70% of each outcome right, and temperatures within 50 K, better than guessing their median and 75% in order). So did an earlier version, whose cases guided its changes. It ran at its own doses, on flat faces, and is fitted to no case, but wasn't built blind to any. Growth counted, self-limited or not, at any temperature that the paper tried, unless one foreign solid stayed favoured. The figures are rev-vdW-DF2's. Its new cases are too few for a pass. Of 6 processes that grew the metal, it grew it in 3, but all of those are just old cases with one more dose. In 6 that grew an oxide or a nitride, it grew no metal, but nothing else either. For 7 precursors, its temperatures of decomposition were a mean 219 K from the published ones (42% of the absolute temperature; +162 K with its sign), or 120 K (23%; +40 K) if their carbon can become graphite, against 85 K for guessing their median. Many of the published ones are only upper bounds, and one is disputed. On the old cases, which are no test of the changes, it grew the metal in 19 of the 24 that did (RPBE in 4, and rev-vdW-DF2 in 2 if every adsorbate crowds every other), and wrongly in 3 of the 11 that didn't. It was off by 78 K (16%; +58 K) in 18 lowest reported temperatures of growth, against 47 K for guessing, and by 267 K (50%; +255 K) in 8 of decomposition, or 126 K (24%; +37 K) with graphite, against 86 K. Temperatures outside 50 to 650 °C count as those ends, and without graphite 9 of the 15 precursors didn't decompose below 650 °C. Most of the processes that grew the metal burn the ligands of Ru, Rh or Ir, and none confirms the model's growth from a chloride, or of a silicide or an aluminide. The model also missed our pass mark on published processes for Co, Cu, Ni, Pt, W and four nitrides, with no silicide or aluminide among them. They were listed beforehand, but the model was then changed after runs on closely related cycles, and a few weren't calculated. In rev-vdW-DF2 it grew the metal in 13 of 15 that did (7 if every adsorbate crowds every other, and 4 in RPBE), though two of those were only a Cu precursor's own decomposition. The count stayed at 13 until more of nitrogen's steps were added, which made it 14, but that came after these results had been seen, so the gain is no test. It grew the metal in just 2 of 12 more that had been set aside as poorer tests. It grew a conducting nitride in 2 of 10 that did, and only from 450 °C. Of 28 that gave an oxide, another nitride or nothing, it wrongly grew the conductor in 11 (4 with that crowding), and nothing in 14. With O₂ or O₃ as the only co-reactant, all 12 processes of Co, Cu, Ni and W really gave oxides, but it gave the metal in 7. It was off by a mean 122 K (23% of the absolute temperature; +89 K with its sign) in 11 lowest reported temperatures of growth, most of all on the nitrides, against 79 K for guessing their median. In 11 temperatures of decomposition, many only bounds and none on Cu or Ni, it was off by 264 K (51%; +264 K), or 135 K (26%; +84 K) with graphite, against 66 K. Those figures count as 650 °C the 2 that didn't grow below that, and the 7 that didn't decompose (1 with graphite)."], "members": [{"member": "Rh(C2H4)2(acac)", "note": "No temperature can be given in rev-vdW-DF2, r²SCAN+rVV10, optB88-vdW and RPBE. The precursor's carbon has no sink in the model's main runs, so any that stays shuts the face, and limits the growth by assumption. A lack of deposition by the precursor alone, or a window's upper end, is therefore no sign that it's stable. Only bare C atoms and chains become graphite, so any other fragments can jam the face, and delay that by over 100 K."}, {"member": "Rh(C2H4)2Cp", "note": "No temperature can be given in rev-vdW-DF2, r²SCAN+rVV10, optB88-vdW and RPBE. The precursor's carbon has no sink in the model's main runs, so any that stays shuts the face, and limits the growth by assumption. A lack of deposition by the precursor alone, or a window's upper end, is therefore no sign that it's stable. In the other limit, if its carbon can also become graphite with no barrier, which may be too easy, the precursor alone first goes on depositing at 350 °C in rev-vdW-DF2. Only bare C atoms and chains become graphite, so any other fragments can jam the face, and delay that by over 100 K."}, {"member": "Rh(CH2CHCH2)(CO)2", "note": "With shared crowding, 473 K. The precursor's carbon has no sink in the model's main runs, so any that stays shuts the face, and limits the growth by assumption. A lack of deposition by the precursor alone, or a window's upper end, is therefore no sign that it's stable. In the other limit, if its carbon can also become graphite with no barrier, which may be too easy, the precursor alone first goes on depositing at 200 °C in rev-vdW-DF2. Only bare C atoms and chains become graphite, so any other fragments can jam the face, and delay that by over 100 K.", "rev-vdW-DF2": 498.0, "r²SCAN+rVV10": 498.0, "optB88-vdW": 473.0, "RPBE": 473.0}, {"member": "Rh(CH2CHCH2)3", "note": "No temperature can be given in RPBE. With shared crowding, 698 K. As the precursor lands, a ligand already lets go of much of its hold on the metal, so its binding includes that, and its first barriers aren't those of the whole molecule. Whether a search finds such a form is partly chance, and can make similar precursors' binding differ by over 2 eV. The precursor's carbon has no sink in the model's main runs, so any that stays shuts the face, and limits the growth by assumption. A lack of deposition by the precursor alone, or a window's upper end, is therefore no sign that it's stable. In the other limit, if its carbon can also become graphite with no barrier, which may be too easy, the precursor alone first goes on depositing at 175 °C in rev-vdW-DF2. Only bare C atoms and chains become graphite, so any other fragments can jam the face, and delay that by over 100 K.", "rev-vdW-DF2": 673.0, "r²SCAN+rVV10": 698.0, "optB88-vdW": 573.0}, {"member": "Rh(CH2CHCHCH2)Cp", "note": "No temperature can be given in RPBE. As the precursor lands, a ligand already lets go of much of its hold on the metal, so its binding includes that, and its first barriers aren't those of the whole molecule. Whether a search finds such a form is partly chance, and can make similar precursors' binding differ by over 2 eV. The precursor's carbon has no sink in the model's main runs, so any that stays shuts the face, and limits the growth by assumption. A lack of deposition by the precursor alone, or a window's upper end, is therefore no sign that it's stable. In the other limit, if its carbon can also become graphite with no barrier, which may be too easy, the precursor alone first goes on depositing at 450 °C in rev-vdW-DF2. Only bare C atoms and chains become graphite, so any other fragments can jam the face, and delay that by over 100 K.", "rev-vdW-DF2": 823.0, "r²SCAN+rVV10": 848.0, "optB88-vdW": 798.0}, {"member": "Rh(EtCp)(CO)2", "note": "With shared crowding, 673 K. The precursor's carbon has no sink in the model's main runs, so any that stays shuts the face, and limits the growth by assumption. A lack of deposition by the precursor alone, or a window's upper end, is therefore no sign that it's stable. In the other limit, if its carbon can also become graphite with no barrier, which may be too easy, the precursor alone first goes on depositing at 325 °C in rev-vdW-DF2. Only bare C atoms and chains become graphite, so any other fragments can jam the face, and delay that by over 100 K.", "rev-vdW-DF2": 773.0, "r²SCAN+rVV10": 823.0, "optB88-vdW": 673.0, "RPBE": 348.0}, {"member": "Rh(EtCp)(chd)", "note": "No temperature can be given in rev-vdW-DF2, r²SCAN+rVV10, optB88-vdW and RPBE. The precursor's carbon has no sink in the model's main runs, so any that stays shuts the face, and limits the growth by assumption. A lack of deposition by the precursor alone, or a window's upper end, is therefore no sign that it's stable. In the other limit, if its carbon can also become graphite with no barrier, which may be too easy, the precursor alone first goes on depositing at 325 °C in rev-vdW-DF2. Only bare C atoms and chains become graphite, so any other fragments can jam the face, and delay that by over 100 K."}, {"member": "Rh(EtCp)(cod)", "note": "No temperature can be given in rev-vdW-DF2, r²SCAN+rVV10, optB88-vdW and RPBE. The precursor's carbon has no sink in the model's main runs, so any that stays shuts the face, and limits the growth by assumption. A lack of deposition by the precursor alone, or a window's upper end, is therefore no sign that it's stable. In the other limit, if its carbon can also become graphite with no barrier, which may be too easy, the precursor alone first goes on depositing at 325 °C in rev-vdW-DF2. Only bare C atoms and chains become graphite, so any other fragments can jam the face, and delay that by over 100 K."}, {"member": "Rh(Me-amd)(CO)2", "note": "Its outcome depends on steps whose tops weren't found. The precursor's carbon has no sink in the model's main runs, so any that stays shuts the face, and limits the growth by assumption. A lack of deposition by the precursor alone, or a window's upper end, is therefore no sign that it's stable. In the other limit, if its carbon can also become graphite with no barrier, which may be too easy, the precursor alone first goes on depositing at 275 °C in rev-vdW-DF2. Only bare C atoms and chains become graphite, so any other fragments can jam the face, and delay that by over 100 K.", "rev-vdW-DF2": 548.0, "r²SCAN+rVV10": 573.0, "optB88-vdW": 548.0, "RPBE": 373.0}, {"member": "Rh(MeCp)(chd)", "note": "No temperature can be given in rev-vdW-DF2, r²SCAN+rVV10 and RPBE. The precursor's carbon has no sink in the model's main runs, so any that stays shuts the face, and limits the growth by assumption. A lack of deposition by the precursor alone, or a window's upper end, is therefore no sign that it's stable. In the other limit, if its carbon can also become graphite with no barrier, which may be too easy, the precursor alone first goes on depositing at 375 °C in rev-vdW-DF2. Only bare C atoms and chains become graphite, so any other fragments can jam the face, and delay that by over 100 K.", "optB88-vdW": 848.0}, {"member": "Rh(acac)(CO)2", "note": "No temperature can be given in RPBE. The precursor's carbon has no sink in the model's main runs, so any that stays shuts the face, and limits the growth by assumption. A lack of deposition by the precursor alone, or a window's upper end, is therefore no sign that it's stable. Only bare C atoms and chains become graphite, so any other fragments can jam the face, and delay that by over 100 K.", "rev-vdW-DF2": 523.0, "r²SCAN+rVV10": 548.0, "optB88-vdW": 473.0}, {"member": "Rh(acac)(cod)", "note": "No temperature can be given in rev-vdW-DF2, r²SCAN+rVV10, optB88-vdW and RPBE. The precursor's carbon has no sink in the model's main runs, so any that stays shuts the face, and limits the growth by assumption. A lack of deposition by the precursor alone, or a window's upper end, is therefore no sign that it's stable. In the other limit, if its carbon can also become graphite with no barrier, which may be too easy, the precursor alone first goes on depositing at 375 °C in rev-vdW-DF2. Only bare C atoms and chains become graphite, so any other fragments can jam the face, and delay that by over 100 K."}, {"member": "Rh(acac)3", "note": "No temperature can be given in rev-vdW-DF2, r²SCAN+rVV10, optB88-vdW and RPBE. The precursor's carbon has no sink in the model's main runs, so any that stays shuts the face, and limits the growth by assumption. A lack of deposition by the precursor alone, or a window's upper end, is therefore no sign that it's stable. Only bare C atoms and chains become graphite, so any other fragments can jam the face, and delay that by over 100 K."}, {"member": "Rh(cod)Cp", "note": "No temperature can be given in rev-vdW-DF2, r²SCAN+rVV10, optB88-vdW and RPBE. The precursor's carbon has no sink in the model's main runs, so any that stays shuts the face, and limits the growth by assumption. A lack of deposition by the precursor alone, or a window's upper end, is therefore no sign that it's stable. In the other limit, if its carbon can also become graphite with no barrier, which may be too easy, the precursor alone first goes on depositing at 375 °C in rev-vdW-DF2. Only bare C atoms and chains become graphite, so any other fragments can jam the face, and delay that by over 100 K."}, {"member": "Rh(hfac)(CO)2", "note": "No temperature can be given in rev-vdW-DF2, r²SCAN+rVV10, optB88-vdW and RPBE. The precursor's carbon has no sink in the model's main runs, so any that stays shuts the face, and limits the growth by assumption. A lack of deposition by the precursor alone, or a window's upper end, is therefore no sign that it's stable. In the other limit, if its carbon can also become graphite with no barrier, which may be too easy, the precursor alone still stops up to 650 °C in rev-vdW-DF2. Other residues, or fragments that don't reach bare C, can still shut the face, so that is no sign of stability either."}, {"member": "RhCp(CO)2", "note": "No temperature can be given in rev-vdW-DF2, r²SCAN+rVV10, optB88-vdW and RPBE. The precursor's carbon has no sink in the model's main runs, so any that stays shuts the face, and limits the growth by assumption. A lack of deposition by the precursor alone, or a window's upper end, is therefore no sign that it's stable. In the other limit, if its carbon can also become graphite with no barrier, which may be too easy, the precursor alone first goes on depositing at 400 °C in rev-vdW-DF2. Only bare C atoms and chains become graphite, so any other fragments can jam the face, and delay that by over 100 K."}, {"member": "RhH(CO)4", "note": "Perhaps lower in optB88-vdW and RPBE. The precursor's carbon has no sink in the model's main runs, so any that stays shuts the face, and limits the growth by assumption. A lack of deposition by the precursor alone, or a window's upper end, is therefore no sign that it's stable. In the other limit, if its carbon can also become graphite with no barrier, which may be too easy, the precursor alone first goes on depositing at 75 °C in rev-vdW-DF2. Only bare C atoms and chains become graphite, so any other fragments can jam the face, and delay that by over 100 K.", "rev-vdW-DF2": 348.0, "r²SCAN+rVV10": 373.0, "optB88-vdW": 323.0, "RPBE": 323.0}, {"member": "RhH(PF3)4", "note": "None up to 923 K in RPBE. Perhaps lower in rev-vdW-DF2, r²SCAN+rVV10 and optB88-vdW.", "rev-vdW-DF2": 323.0, "r²SCAN+rVV10": 323.0, "optB88-vdW": 323.0}, {"member": "[RhCl(CO)2]2", "note": "The precursor's carbon has no sink in the model's main runs, so any that stays shuts the face, and limits the growth by assumption. A lack of deposition by the precursor alone, or a window's upper end, is therefore no sign that it's stable. In the other limit, if its carbon can also become graphite with no barrier, which may be too easy, the precursor alone first goes on depositing at 250 °C in rev-vdW-DF2. Only bare C atoms and chains become graphite, so any other fragments can jam the face, and delay that by over 100 K. RhCl3 (which is assumed to be as volatile as RhI3) leaves as fast as its vapour pressure in the model allows at 475 to 650 °C in rev-vdW-DF2; 550 to 650 °C in r²SCAN+rVV10; 525 to 650 °C in optB88-vdW. That rate is an upper bound, and the pressure can be several powers of ten off, so any etching, onset or end of growth there is unsure.", "rev-vdW-DF2": 523.0, "r²SCAN+rVV10": 573.0, "optB88-vdW": 523.0, "RPBE": 423.0}, {"member": "[RhCl(PF3)2]2", "note": "RhCl3 (which is assumed to be as volatile as RhI3) leaves as fast as its vapour pressure in the model allows at 550 to 625 °C in r²SCAN+rVV10; 525 °C in optB88-vdW. That rate is an upper bound, and the pressure can be several powers of ten off, so any etching, onset or end of growth there is unsure.", "rev-vdW-DF2": 648.0, "r²SCAN+rVV10": 698.0, "optB88-vdW": 623.0, "RPBE": 548.0}], "agreement": {"all methods but RPBE": {"on_each_member's_sign": {"agree": 10, "disagree": 0}, "on_each_pair's_order": {"agree": 36, "disagree": 0, "too_close_to_tell": 9}}, "all methods": {"on_each_member's_sign": {"agree": 10, "disagree": 0}, "on_each_pair's_order": {"agree": 30, "disagree": 5, "too_close_to_tell": 10}}, "rev-vdW-DF2 against optB88-vdW": {"on_each_member's_sign": {"agree": 10, "disagree": 0}, "on_each_pair's_order": {"agree": 37, "disagree": 0, "too_close_to_tell": 8}, "mean_difference": 35.0, "mean_absolute_difference_as_percent_of_the_mean_size": 6.6, "mean_absolute_difference_in_changes_between_members_as_percent_of_their_mean_size": 23.7}, "r²SCAN+rVV10 against optB88-vdW": {"on_each_member's_sign": {"agree": 10, "disagree": 0}, "on_each_pair's_order": {"agree": 37, "disagree": 0, "too_close_to_tell": 8}, "mean_difference": 62.5, "mean_absolute_difference_as_percent_of_the_mean_size": 11.7, "mean_absolute_difference_in_changes_between_members_as_percent_of_their_mean_size": 30.4}, "RPBE against optB88-vdW": {"on_each_member's_sign": {"agree": 6, "disagree": 0}, "on_each_pair's_order": {"agree": 7, "disagree": 5, "too_close_to_tell": 3}, "mean_difference": -112.0, "mean_absolute_difference_as_percent_of_the_mean_size": 21.3, "mean_absolute_difference_in_changes_between_members_as_percent_of_their_mean_size": 97.8}}}, {"quantity": "the lowest temperature at which one dose of the precursor by itself leaves a C atom a nm² in broken ligands, in K", "methods_and_checks": ["Our own mean-field simulations of thermal ALD on one face of the film, every 25 °C from 50 to 650 °C, with rate constants from plane-wave DFT: rev-vdW-DF2's structures and vibrations, and each functional's single points. Doses are 10 Pa of the precursor for 2 s and 100 Pa of each co-reactant for 10 s. optB88-vdW is close kin to rev-vdW-DF2, and RPBE has no dispersion, which can give a molecule a false barrier to landing. The model has only the film's own surface and buries free carbon only where a quantity says so, so it can miss the decomposition that ends a real window. It assumes that by-products never return, so that an uphill cycle can run, that a dose of Si or B limits itself, and that just one layer of a compound film can react in a cycle, and mixes freely. It also assumes that H and a co-reactant's own species don't crowd the precursor's, though in DFT's layers they do. Many windows rest on that, so a note gives rev-vdW-DF2's value with shared crowding where it differs. Each cycle has its own list of steps, whose choice can change a carbon-bearing precursor's growth hundreds of times, and decide whether there is any. A full layer can jam, since a step's products need their whole size in it, which can give a false lack of growth. Growth can be very sensitive to those sizes: making one residue 7% smaller cut one cycle's a hundredfold, and giving fragments that differ only in H their own sizes, in place of one, moved some onsets by over 200 K, in several functionals alike. Growth counts as the film's where it's near its composition, the precursor doesn't go on depositing with its residues, and no one foreign solid stays favoured, with over one atom a nm² of its foreign elements on the face, through all the doses (in unlimited growth, the precursor's) of the last cycle, or of most of the last ones where they swing. One usually is after some dose, so a real film may be impure. Growth doesn't count as self-limited where a longer dose of the precursor, or of a co-reactant with Al or Zn, was found to raise the deposit steeply, to several layers. All four functionals put every checked deposition from a halide, a carbonyl or RuO4 too far uphill, by about half of its enthalpy's mean size, so a lack of growth, or etching, may be false even where they agree. This model missed our pass mark against published processes (70% of each outcome right, and temperatures within 50 K, better than guessing their median and 75% in order). So did an earlier version, whose cases guided its changes. It ran at its own doses, on flat faces, and is fitted to no case, but wasn't built blind to any. Growth counted, self-limited or not, at any temperature that the paper tried, unless one foreign solid stayed favoured. The figures are rev-vdW-DF2's. Its new cases are too few for a pass. Of 6 processes that grew the metal, it grew it in 3, but all of those are just old cases with one more dose. In 6 that grew an oxide or a nitride, it grew no metal, but nothing else either. For 7 precursors, its temperatures of decomposition were a mean 219 K from the published ones (42% of the absolute temperature; +162 K with its sign), or 120 K (23%; +40 K) if their carbon can become graphite, against 85 K for guessing their median. Many of the published ones are only upper bounds, and one is disputed. On the old cases, which are no test of the changes, it grew the metal in 19 of the 24 that did (RPBE in 4, and rev-vdW-DF2 in 2 if every adsorbate crowds every other), and wrongly in 3 of the 11 that didn't. It was off by 78 K (16%; +58 K) in 18 lowest reported temperatures of growth, against 47 K for guessing, and by 267 K (50%; +255 K) in 8 of decomposition, or 126 K (24%; +37 K) with graphite, against 86 K. Temperatures outside 50 to 650 °C count as those ends, and without graphite 9 of the 15 precursors didn't decompose below 650 °C. Most of the processes that grew the metal burn the ligands of Ru, Rh or Ir, and none confirms the model's growth from a chloride, or of a silicide or an aluminide. The model also missed our pass mark on published processes for Co, Cu, Ni, Pt, W and four nitrides, with no silicide or aluminide among them. They were listed beforehand, but the model was then changed after runs on closely related cycles, and a few weren't calculated. In rev-vdW-DF2 it grew the metal in 13 of 15 that did (7 if every adsorbate crowds every other, and 4 in RPBE), though two of those were only a Cu precursor's own decomposition. The count stayed at 13 until more of nitrogen's steps were added, which made it 14, but that came after these results had been seen, so the gain is no test. It grew the metal in just 2 of 12 more that had been set aside as poorer tests. It grew a conducting nitride in 2 of 10 that did, and only from 450 °C. Of 28 that gave an oxide, another nitride or nothing, it wrongly grew the conductor in 11 (4 with that crowding), and nothing in 14. With O₂ or O₃ as the only co-reactant, all 12 processes of Co, Cu, Ni and W really gave oxides, but it gave the metal in 7. It was off by a mean 122 K (23% of the absolute temperature; +89 K with its sign) in 11 lowest reported temperatures of growth, most of all on the nitrides, against 79 K for guessing their median. In 11 temperatures of decomposition, many only bounds and none on Cu or Ni, it was off by 264 K (51%; +264 K), or 135 K (26%; +84 K) with graphite, against 66 K. Those figures count as 650 °C the 2 that didn't grow below that, and the 7 that didn't decompose (1 with graphite)."], "members": [{"member": "Rh(C2H4)2(acac)", "note": "None up to 923 K in RPBE. Perhaps lower in rev-vdW-DF2, r²SCAN+rVV10 and optB88-vdW. The precursor's carbon has no sink in the model's main runs, so any that stays shuts the face, and limits the growth by assumption. A lack of deposition by the precursor alone, or a window's upper end, is therefore no sign that it's stable. Only bare C atoms and chains become graphite, so any other fragments can jam the face, and delay that by over 100 K.", "rev-vdW-DF2": 323.0, "r²SCAN+rVV10": 323.0, "optB88-vdW": 323.0}, {"member": "Rh(C2H4)2Cp", "note": "None up to 923 K in RPBE. Perhaps lower in rev-vdW-DF2, r²SCAN+rVV10 and optB88-vdW. The precursor's carbon has no sink in the model's main runs, so any that stays shuts the face, and limits the growth by assumption. A lack of deposition by the precursor alone, or a window's upper end, is therefore no sign that it's stable. In the other limit, if its carbon can also become graphite with no barrier, which may be too easy, the precursor alone first goes on depositing at 350 °C in rev-vdW-DF2. Only bare C atoms and chains become graphite, so any other fragments can jam the face, and delay that by over 100 K.", "rev-vdW-DF2": 323.0, "r²SCAN+rVV10": 323.0, "optB88-vdW": 323.0}, {"member": "Rh(CH2CHCH2)(CO)2", "note": "Perhaps lower in rev-vdW-DF2, r²SCAN+rVV10, optB88-vdW and RPBE. The precursor's carbon has no sink in the model's main runs, so any that stays shuts the face, and limits the growth by assumption. A lack of deposition by the precursor alone, or a window's upper end, is therefore no sign that it's stable. In the other limit, if its carbon can also become graphite with no barrier, which may be too easy, the precursor alone first goes on depositing at 200 °C in rev-vdW-DF2. Only bare C atoms and chains become graphite, so any other fragments can jam the face, and delay that by over 100 K.", "rev-vdW-DF2": 323.0, "r²SCAN+rVV10": 323.0, "optB88-vdW": 323.0, "RPBE": 323.0}, {"member": "Rh(CH2CHCH2)3", "note": "Perhaps lower in rev-vdW-DF2, r²SCAN+rVV10, optB88-vdW and RPBE. As the precursor lands, a ligand already lets go of much of its hold on the metal, so its binding includes that, and its first barriers aren't those of the whole molecule. Whether a search finds such a form is partly chance, and can make similar precursors' binding differ by over 2 eV. The precursor's carbon has no sink in the model's main runs, so any that stays shuts the face, and limits the growth by assumption. A lack of deposition by the precursor alone, or a window's upper end, is therefore no sign that it's stable. In the other limit, if its carbon can also become graphite with no barrier, which may be too easy, the precursor alone first goes on depositing at 175 °C in rev-vdW-DF2. Only bare C atoms and chains become graphite, so any other fragments can jam the face, and delay that by over 100 K.", "rev-vdW-DF2": 323.0, "r²SCAN+rVV10": 323.0, "optB88-vdW": 323.0, "RPBE": 323.0}, {"member": "Rh(CH2CHCHCH2)Cp", "note": "Perhaps lower in rev-vdW-DF2, r²SCAN+rVV10, optB88-vdW and RPBE. As the precursor lands, a ligand already lets go of much of its hold on the metal, so its binding includes that, and its first barriers aren't those of the whole molecule. Whether a search finds such a form is partly chance, and can make similar precursors' binding differ by over 2 eV. The precursor's carbon has no sink in the model's main runs, so any that stays shuts the face, and limits the growth by assumption. A lack of deposition by the precursor alone, or a window's upper end, is therefore no sign that it's stable. In the other limit, if its carbon can also become graphite with no barrier, which may be too easy, the precursor alone first goes on depositing at 450 °C in rev-vdW-DF2. Only bare C atoms and chains become graphite, so any other fragments can jam the face, and delay that by over 100 K.", "rev-vdW-DF2": 323.0, "r²SCAN+rVV10": 323.0, "optB88-vdW": 323.0, "RPBE": 323.0}, {"member": "Rh(EtCp)(CO)2", "note": "Perhaps lower in rev-vdW-DF2, r²SCAN+rVV10, optB88-vdW and RPBE. The precursor's carbon has no sink in the model's main runs, so any that stays shuts the face, and limits the growth by assumption. A lack of deposition by the precursor alone, or a window's upper end, is therefore no sign that it's stable. In the other limit, if its carbon can also become graphite with no barrier, which may be too easy, the precursor alone first goes on depositing at 325 °C in rev-vdW-DF2. Only bare C atoms and chains become graphite, so any other fragments can jam the face, and delay that by over 100 K.", "rev-vdW-DF2": 323.0, "r²SCAN+rVV10": 323.0, "optB88-vdW": 323.0, "RPBE": 323.0}, {"member": "Rh(EtCp)(chd)", "note": "None up to 923 K in RPBE. Perhaps lower in rev-vdW-DF2, r²SCAN+rVV10 and optB88-vdW. The precursor's carbon has no sink in the model's main runs, so any that stays shuts the face, and limits the growth by assumption. A lack of deposition by the precursor alone, or a window's upper end, is therefore no sign that it's stable. In the other limit, if its carbon can also become graphite with no barrier, which may be too easy, the precursor alone first goes on depositing at 325 °C in rev-vdW-DF2. Only bare C atoms and chains become graphite, so any other fragments can jam the face, and delay that by over 100 K.", "rev-vdW-DF2": 323.0, "r²SCAN+rVV10": 323.0, "optB88-vdW": 323.0}, {"member": "Rh(EtCp)(cod)", "note": "None up to 923 K in RPBE. Perhaps lower in rev-vdW-DF2, r²SCAN+rVV10 and optB88-vdW. The precursor's carbon has no sink in the model's main runs, so any that stays shuts the face, and limits the growth by assumption. A lack of deposition by the precursor alone, or a window's upper end, is therefore no sign that it's stable. In the other limit, if its carbon can also become graphite with no barrier, which may be too easy, the precursor alone first goes on depositing at 325 °C in rev-vdW-DF2. Only bare C atoms and chains become graphite, so any other fragments can jam the face, and delay that by over 100 K.", "rev-vdW-DF2": 323.0, "r²SCAN+rVV10": 323.0, "optB88-vdW": 323.0}, {"member": "Rh(Me-amd)(CO)2", "note": "Perhaps lower in rev-vdW-DF2, r²SCAN+rVV10, optB88-vdW and RPBE. Its outcome depends on steps whose tops weren't found. The precursor's carbon has no sink in the model's main runs, so any that stays shuts the face, and limits the growth by assumption. A lack of deposition by the precursor alone, or a window's upper end, is therefore no sign that it's stable. In the other limit, if its carbon can also become graphite with no barrier, which may be too easy, the precursor alone first goes on depositing at 275 °C in rev-vdW-DF2. Only bare C atoms and chains become graphite, so any other fragments can jam the face, and delay that by over 100 K.", "rev-vdW-DF2": 323.0, "r²SCAN+rVV10": 323.0, "optB88-vdW": 323.0, "RPBE": 323.0}, {"member": "Rh(MeCp)(chd)", "note": "None up to 923 K in RPBE. Perhaps lower in rev-vdW-DF2, r²SCAN+rVV10 and optB88-vdW. The precursor's carbon has no sink in the model's main runs, so any that stays shuts the face, and limits the growth by assumption. A lack of deposition by the precursor alone, or a window's upper end, is therefore no sign that it's stable. In the other limit, if its carbon can also become graphite with no barrier, which may be too easy, the precursor alone first goes on depositing at 375 °C in rev-vdW-DF2. Only bare C atoms and chains become graphite, so any other fragments can jam the face, and delay that by over 100 K.", "rev-vdW-DF2": 323.0, "r²SCAN+rVV10": 323.0, "optB88-vdW": 323.0}, {"member": "Rh(acac)(CO)2", "note": "Perhaps lower in rev-vdW-DF2, r²SCAN+rVV10, optB88-vdW and RPBE. The precursor's carbon has no sink in the model's main runs, so any that stays shuts the face, and limits the growth by assumption. A lack of deposition by the precursor alone, or a window's upper end, is therefore no sign that it's stable. Only bare C atoms and chains become graphite, so any other fragments can jam the face, and delay that by over 100 K.", "rev-vdW-DF2": 323.0, "r²SCAN+rVV10": 323.0, "optB88-vdW": 323.0, "RPBE": 323.0}, {"member": "Rh(acac)(cod)", "note": "None up to 923 K in RPBE. Perhaps lower in rev-vdW-DF2, r²SCAN+rVV10 and optB88-vdW. The precursor's carbon has no sink in the model's main runs, so any that stays shuts the face, and limits the growth by assumption. A lack of deposition by the precursor alone, or a window's upper end, is therefore no sign that it's stable. In the other limit, if its carbon can also become graphite with no barrier, which may be too easy, the precursor alone first goes on depositing at 375 °C in rev-vdW-DF2. Only bare C atoms and chains become graphite, so any other fragments can jam the face, and delay that by over 100 K.", "rev-vdW-DF2": 323.0, "r²SCAN+rVV10": 323.0, "optB88-vdW": 323.0}, {"member": "Rh(acac)3", "note": "None up to 923 K in RPBE. Perhaps lower in rev-vdW-DF2, r²SCAN+rVV10 and optB88-vdW. The precursor's carbon has no sink in the model's main runs, so any that stays shuts the face, and limits the growth by assumption. A lack of deposition by the precursor alone, or a window's upper end, is therefore no sign that it's stable. Only bare C atoms and chains become graphite, so any other fragments can jam the face, and delay that by over 100 K.", "rev-vdW-DF2": 323.0, "r²SCAN+rVV10": 323.0, "optB88-vdW": 323.0}, {"member": "Rh(cod)Cp", "note": "None up to 923 K in RPBE. Perhaps lower in rev-vdW-DF2, r²SCAN+rVV10 and optB88-vdW. The precursor's carbon has no sink in the model's main runs, so any that stays shuts the face, and limits the growth by assumption. A lack of deposition by the precursor alone, or a window's upper end, is therefore no sign that it's stable. In the other limit, if its carbon can also become graphite with no barrier, which may be too easy, the precursor alone first goes on depositing at 375 °C in rev-vdW-DF2. Only bare C atoms and chains become graphite, so any other fragments can jam the face, and delay that by over 100 K.", "rev-vdW-DF2": 323.0, "r²SCAN+rVV10": 323.0, "optB88-vdW": 323.0}, {"member": "Rh(hfac)(CO)2", "note": "Perhaps lower in rev-vdW-DF2 and optB88-vdW. The precursor's carbon has no sink in the model's main runs, so any that stays shuts the face, and limits the growth by assumption. A lack of deposition by the precursor alone, or a window's upper end, is therefore no sign that it's stable. In the other limit, if its carbon can also become graphite with no barrier, which may be too easy, the precursor alone still stops up to 650 °C in rev-vdW-DF2. Other residues, or fragments that don't reach bare C, can still shut the face, so that is no sign of stability either.", "rev-vdW-DF2": 323.0, "r²SCAN+rVV10": 348.0, "optB88-vdW": 323.0, "RPBE": 498.0}, {"member": "RhCp(CO)2", "note": "With shared crowding, 373 K. The precursor's carbon has no sink in the model's main runs, so any that stays shuts the face, and limits the growth by assumption. A lack of deposition by the precursor alone, or a window's upper end, is therefore no sign that it's stable. In the other limit, if its carbon can also become graphite with no barrier, which may be too easy, the precursor alone first goes on depositing at 400 °C in rev-vdW-DF2. Only bare C atoms and chains become graphite, so any other fragments can jam the face, and delay that by over 100 K.", "rev-vdW-DF2": 348.0, "r²SCAN+rVV10": 348.0, "optB88-vdW": 373.0, "RPBE": 373.0}, {"member": "RhH(CO)4", "note": "None up to 923 K in rev-vdW-DF2, r²SCAN+rVV10, optB88-vdW and RPBE. The precursor's carbon has no sink in the model's main runs, so any that stays shuts the face, and limits the growth by assumption. A lack of deposition by the precursor alone, or a window's upper end, is therefore no sign that it's stable. In the other limit, if its carbon can also become graphite with no barrier, which may be too easy, the precursor alone first goes on depositing at 75 °C in rev-vdW-DF2. Only bare C atoms and chains become graphite, so any other fragments can jam the face, and delay that by over 100 K."}, {"member": "[RhCl(CO)2]2", "note": "None up to 923 K in rev-vdW-DF2, r²SCAN+rVV10, optB88-vdW and RPBE. The precursor's carbon has no sink in the model's main runs, so any that stays shuts the face, and limits the growth by assumption. A lack of deposition by the precursor alone, or a window's upper end, is therefore no sign that it's stable. In the other limit, if its carbon can also become graphite with no barrier, which may be too easy, the precursor alone first goes on depositing at 250 °C in rev-vdW-DF2. Only bare C atoms and chains become graphite, so any other fragments can jam the face, and delay that by over 100 K. RhCl3 (which is assumed to be as volatile as RhI3) leaves as fast as its vapour pressure in the model allows at 475 to 650 °C in rev-vdW-DF2; 550 to 650 °C in r²SCAN+rVV10; 525 to 650 °C in optB88-vdW. That rate is an upper bound, and the pressure can be several powers of ten off, so any etching, onset or end of growth there is unsure."}], "agreement": {"all methods but RPBE": {"on_each_member's_sign": {"agree": 16, "disagree": 0}, "on_each_pair's_order": {"agree": 0, "disagree": 0, "too_close_to_tell": 120}}, "all methods": {"on_each_member's_sign": {"agree": 16, "disagree": 0}, "on_each_pair's_order": {"agree": 0, "disagree": 1, "too_close_to_tell": 119}}, "r²SCAN+rVV10 against rev-vdW-DF2": {"on_each_member's_sign": {"agree": 16, "disagree": 0}, "on_each_pair's_order": {"agree": 0, "disagree": 0, "too_close_to_tell": 120}, "mean_difference": 1.56, "mean_absolute_difference_as_percent_of_the_mean_size": 0.5, "mean_absolute_difference_in_changes_between_members_as_percent_of_their_mean_size": null}, "optB88-vdW against rev-vdW-DF2": {"on_each_member's_sign": {"agree": 16, "disagree": 0}, "on_each_pair's_order": {"agree": 0, "disagree": 0, "too_close_to_tell": 120}, "mean_difference": 1.56, "mean_absolute_difference_as_percent_of_the_mean_size": 0.5, "mean_absolute_difference_in_changes_between_members_as_percent_of_their_mean_size": null}, "RPBE against rev-vdW-DF2": {"on_each_member's_sign": {"agree": 8, "disagree": 0}, "on_each_pair's_order": {"agree": 0, "disagree": 0, "too_close_to_tell": 28}, "mean_absolute_difference_as_percent_of_the_mean_size": 7.7, "mean_absolute_difference_in_changes_between_members_as_percent_of_their_mean_size": null}}}, {"quantity": "the lowest temperature at which the precursor by itself goes on depositing if its carbon can also become graphite with no barrier, in K", "methods_and_checks": ["Our own mean-field simulations of thermal ALD on one face of the film, every 25 °C from 50 to 650 °C, with rate constants from plane-wave DFT: rev-vdW-DF2's structures and vibrations, and each functional's single points. Doses are 10 Pa of the precursor for 2 s and 100 Pa of each co-reactant for 10 s. optB88-vdW is close kin to rev-vdW-DF2, and RPBE has no dispersion, which can give a molecule a false barrier to landing. The model has only the film's own surface and buries free carbon only where a quantity says so, so it can miss the decomposition that ends a real window. It assumes that by-products never return, so that an uphill cycle can run, that a dose of Si or B limits itself, and that just one layer of a compound film can react in a cycle, and mixes freely. It also assumes that H and a co-reactant's own species don't crowd the precursor's, though in DFT's layers they do. Many windows rest on that, so a note gives rev-vdW-DF2's value with shared crowding where it differs. Each cycle has its own list of steps, whose choice can change a carbon-bearing precursor's growth hundreds of times, and decide whether there is any. A full layer can jam, since a step's products need their whole size in it, which can give a false lack of growth. Growth can be very sensitive to those sizes: making one residue 7% smaller cut one cycle's a hundredfold, and giving fragments that differ only in H their own sizes, in place of one, moved some onsets by over 200 K, in several functionals alike. Growth counts as the film's where it's near its composition, the precursor doesn't go on depositing with its residues, and no one foreign solid stays favoured, with over one atom a nm² of its foreign elements on the face, through all the doses (in unlimited growth, the precursor's) of the last cycle, or of most of the last ones where they swing. One usually is after some dose, so a real film may be impure. Growth doesn't count as self-limited where a longer dose of the precursor, or of a co-reactant with Al or Zn, was found to raise the deposit steeply, to several layers. All four functionals put every checked deposition from a halide, a carbonyl or RuO4 too far uphill, by about half of its enthalpy's mean size, so a lack of growth, or etching, may be false even where they agree. This model missed our pass mark against published processes (70% of each outcome right, and temperatures within 50 K, better than guessing their median and 75% in order). So did an earlier version, whose cases guided its changes. It ran at its own doses, on flat faces, and is fitted to no case, but wasn't built blind to any. Growth counted, self-limited or not, at any temperature that the paper tried, unless one foreign solid stayed favoured. The figures are rev-vdW-DF2's. Its new cases are too few for a pass. Of 6 processes that grew the metal, it grew it in 3, but all of those are just old cases with one more dose. In 6 that grew an oxide or a nitride, it grew no metal, but nothing else either. For 7 precursors, its temperatures of decomposition were a mean 219 K from the published ones (42% of the absolute temperature; +162 K with its sign), or 120 K (23%; +40 K) if their carbon can become graphite, against 85 K for guessing their median. Many of the published ones are only upper bounds, and one is disputed. On the old cases, which are no test of the changes, it grew the metal in 19 of the 24 that did (RPBE in 4, and rev-vdW-DF2 in 2 if every adsorbate crowds every other), and wrongly in 3 of the 11 that didn't. It was off by 78 K (16%; +58 K) in 18 lowest reported temperatures of growth, against 47 K for guessing, and by 267 K (50%; +255 K) in 8 of decomposition, or 126 K (24%; +37 K) with graphite, against 86 K. Temperatures outside 50 to 650 °C count as those ends, and without graphite 9 of the 15 precursors didn't decompose below 650 °C. Most of the processes that grew the metal burn the ligands of Ru, Rh or Ir, and none confirms the model's growth from a chloride, or of a silicide or an aluminide. The model also missed our pass mark on published processes for Co, Cu, Ni, Pt, W and four nitrides, with no silicide or aluminide among them. They were listed beforehand, but the model was then changed after runs on closely related cycles, and a few weren't calculated. In rev-vdW-DF2 it grew the metal in 13 of 15 that did (7 if every adsorbate crowds every other, and 4 in RPBE), though two of those were only a Cu precursor's own decomposition. The count stayed at 13 until more of nitrogen's steps were added, which made it 14, but that came after these results had been seen, so the gain is no test. It grew the metal in just 2 of 12 more that had been set aside as poorer tests. It grew a conducting nitride in 2 of 10 that did, and only from 450 °C. Of 28 that gave an oxide, another nitride or nothing, it wrongly grew the conductor in 11 (4 with that crowding), and nothing in 14. With O₂ or O₃ as the only co-reactant, all 12 processes of Co, Cu, Ni and W really gave oxides, but it gave the metal in 7. It was off by a mean 122 K (23% of the absolute temperature; +89 K with its sign) in 11 lowest reported temperatures of growth, most of all on the nitrides, against 79 K for guessing their median. In 11 temperatures of decomposition, many only bounds and none on Cu or Ni, it was off by 264 K (51%; +264 K), or 135 K (26%; +84 K) with graphite, against 66 K. Those figures count as 650 °C the 2 that didn't grow below that, and the 7 that didn't decompose (1 with graphite)."], "members": [{"member": "Rh(C2H4)2(acac)", "note": "No temperature can be given in RPBE. The precursor's carbon has no sink in the model's main runs, so any that stays shuts the face, and limits the growth by assumption. A lack of deposition by the precursor alone, or a window's upper end, is therefore no sign that it's stable. Only bare C atoms and chains become graphite, so any other fragments can jam the face, and delay that by over 100 K.", "rev-vdW-DF2": 423.0, "r²SCAN+rVV10": 448.0, "optB88-vdW": 423.0}, {"member": "Rh(C2H4)2Cp", "note": "No temperature can be given in RPBE. The precursor's carbon has no sink in the model's main runs, so any that stays shuts the face, and limits the growth by assumption. A lack of deposition by the precursor alone, or a window's upper end, is therefore no sign that it's stable. In the other limit, if its carbon can also become graphite with no barrier, which may be too easy, the precursor alone first goes on depositing at 350 °C in rev-vdW-DF2. Only bare C atoms and chains become graphite, so any other fragments can jam the face, and delay that by over 100 K.", "rev-vdW-DF2": 623.0, "r²SCAN+rVV10": 648.0, "optB88-vdW": 648.0}, {"member": "Rh(CH2CHCH2)(CO)2", "note": "The precursor's carbon has no sink in the model's main runs, so any that stays shuts the face, and limits the growth by assumption. A lack of deposition by the precursor alone, or a window's upper end, is therefore no sign that it's stable. In the other limit, if its carbon can also become graphite with no barrier, which may be too easy, the precursor alone first goes on depositing at 200 °C in rev-vdW-DF2. Only bare C atoms and chains become graphite, so any other fragments can jam the face, and delay that by over 100 K.", "rev-vdW-DF2": 473.0, "r²SCAN+rVV10": 498.0, "optB88-vdW": 448.0, "RPBE": 448.0}, {"member": "Rh(CH2CHCH2)3", "note": "As the precursor lands, a ligand already lets go of much of its hold on the metal, so its binding includes that, and its first barriers aren't those of the whole molecule. Whether a search finds such a form is partly chance, and can make similar precursors' binding differ by over 2 eV. The precursor's carbon has no sink in the model's main runs, so any that stays shuts the face, and limits the growth by assumption. A lack of deposition by the precursor alone, or a window's upper end, is therefore no sign that it's stable. In the other limit, if its carbon can also become graphite with no barrier, which may be too easy, the precursor alone first goes on depositing at 175 °C in rev-vdW-DF2. Only bare C atoms and chains become graphite, so any other fragments can jam the face, and delay that by over 100 K.", "rev-vdW-DF2": 448.0, "r²SCAN+rVV10": 473.0, "optB88-vdW": 448.0, "RPBE": 423.0}, {"member": "Rh(CH2CHCHCH2)Cp", "note": "As the precursor lands, a ligand already lets go of much of its hold on the metal, so its binding includes that, and its first barriers aren't those of the whole molecule. Whether a search finds such a form is partly chance, and can make similar precursors' binding differ by over 2 eV. The precursor's carbon has no sink in the model's main runs, so any that stays shuts the face, and limits the growth by assumption. A lack of deposition by the precursor alone, or a window's upper end, is therefore no sign that it's stable. In the other limit, if its carbon can also become graphite with no barrier, which may be too easy, the precursor alone first goes on depositing at 450 °C in rev-vdW-DF2. Only bare C atoms and chains become graphite, so any other fragments can jam the face, and delay that by over 100 K.", "rev-vdW-DF2": 723.0, "r²SCAN+rVV10": 773.0, "optB88-vdW": 723.0, "RPBE": 648.0}, {"member": "Rh(EtCp)(CO)2", "note": "With shared crowding, 498 K. The precursor's carbon has no sink in the model's main runs, so any that stays shuts the face, and limits the growth by assumption. A lack of deposition by the precursor alone, or a window's upper end, is therefore no sign that it's stable. In the other limit, if its carbon can also become graphite with no barrier, which may be too easy, the precursor alone first goes on depositing at 325 °C in rev-vdW-DF2. Only bare C atoms and chains become graphite, so any other fragments can jam the face, and delay that by over 100 K.", "rev-vdW-DF2": 598.0, "r²SCAN+rVV10": 648.0, "optB88-vdW": 498.0, "RPBE": 348.0}, {"member": "Rh(EtCp)(chd)", "note": "No temperature can be given in RPBE. The precursor's carbon has no sink in the model's main runs, so any that stays shuts the face, and limits the growth by assumption. A lack of deposition by the precursor alone, or a window's upper end, is therefore no sign that it's stable. In the other limit, if its carbon can also become graphite with no barrier, which may be too easy, the precursor alone first goes on depositing at 325 °C in rev-vdW-DF2. Only bare C atoms and chains become graphite, so any other fragments can jam the face, and delay that by over 100 K.", "rev-vdW-DF2": 598.0, "r²SCAN+rVV10": 623.0, "optB88-vdW": 598.0}, {"member": "Rh(EtCp)(cod)", "note": "No temperature can be given in RPBE. The precursor's carbon has no sink in the model's main runs, so any that stays shuts the face, and limits the growth by assumption. A lack of deposition by the precursor alone, or a window's upper end, is therefore no sign that it's stable. In the other limit, if its carbon can also become graphite with no barrier, which may be too easy, the precursor alone first goes on depositing at 325 °C in rev-vdW-DF2. Only bare C atoms and chains become graphite, so any other fragments can jam the face, and delay that by over 100 K.", "rev-vdW-DF2": 598.0, "r²SCAN+rVV10": 623.0, "optB88-vdW": 623.0}, {"member": "Rh(Me-amd)(CO)2", "note": "Its outcome depends on steps whose tops weren't found. The precursor's carbon has no sink in the model's main runs, so any that stays shuts the face, and limits the growth by assumption. A lack of deposition by the precursor alone, or a window's upper end, is therefore no sign that it's stable. In the other limit, if its carbon can also become graphite with no barrier, which may be too easy, the precursor alone first goes on depositing at 275 °C in rev-vdW-DF2. Only bare C atoms and chains become graphite, so any other fragments can jam the face, and delay that by over 100 K.", "rev-vdW-DF2": 548.0, "r²SCAN+rVV10": 573.0, "optB88-vdW": 548.0, "RPBE": 373.0}, {"member": "Rh(MeCp)(chd)", "note": "No temperature can be given in RPBE. The precursor's carbon has no sink in the model's main runs, so any that stays shuts the face, and limits the growth by assumption. A lack of deposition by the precursor alone, or a window's upper end, is therefore no sign that it's stable. In the other limit, if its carbon can also become graphite with no barrier, which may be too easy, the precursor alone first goes on depositing at 375 °C in rev-vdW-DF2. Only bare C atoms and chains become graphite, so any other fragments can jam the face, and delay that by over 100 K.", "rev-vdW-DF2": 648.0, "r²SCAN+rVV10": 673.0, "optB88-vdW": 648.0}, {"member": "Rh(acac)(CO)2", "note": "The precursor's carbon has no sink in the model's main runs, so any that stays shuts the face, and limits the growth by assumption. A lack of deposition by the precursor alone, or a window's upper end, is therefore no sign that it's stable. Only bare C atoms and chains become graphite, so any other fragments can jam the face, and delay that by over 100 K.", "rev-vdW-DF2": 423.0, "r²SCAN+rVV10": 448.0, "optB88-vdW": 423.0, "RPBE": 423.0}, {"member": "Rh(acac)(cod)", "note": "No temperature can be given in RPBE. The precursor's carbon has no sink in the model's main runs, so any that stays shuts the face, and limits the growth by assumption. A lack of deposition by the precursor alone, or a window's upper end, is therefore no sign that it's stable. In the other limit, if its carbon can also become graphite with no barrier, which may be too easy, the precursor alone first goes on depositing at 375 °C in rev-vdW-DF2. Only bare C atoms and chains become graphite, so any other fragments can jam the face, and delay that by over 100 K.", "rev-vdW-DF2": 648.0, "r²SCAN+rVV10": 673.0, "optB88-vdW": 723.0}, {"member": "Rh(acac)3", "note": "No temperature can be given in RPBE. The precursor's carbon has no sink in the model's main runs, so any that stays shuts the face, and limits the growth by assumption. A lack of deposition by the precursor alone, or a window's upper end, is therefore no sign that it's stable. Only bare C atoms and chains become graphite, so any other fragments can jam the face, and delay that by over 100 K.", "rev-vdW-DF2": 498.0, "r²SCAN+rVV10": 498.0, "optB88-vdW": 473.0}, {"member": "Rh(cod)Cp", "note": "No temperature can be given in RPBE. The precursor's carbon has no sink in the model's main runs, so any that stays shuts the face, and limits the growth by assumption. A lack of deposition by the precursor alone, or a window's upper end, is therefore no sign that it's stable. In the other limit, if its carbon can also become graphite with no barrier, which may be too easy, the precursor alone first goes on depositing at 375 °C in rev-vdW-DF2. Only bare C atoms and chains become graphite, so any other fragments can jam the face, and delay that by over 100 K.", "rev-vdW-DF2": 648.0, "r²SCAN+rVV10": 673.0, "optB88-vdW": 673.0}, {"member": "Rh(hfac)(CO)2", "note": "No temperature can be given in rev-vdW-DF2, r²SCAN+rVV10, optB88-vdW and RPBE. The precursor's carbon has no sink in the model's main runs, so any that stays shuts the face, and limits the growth by assumption. A lack of deposition by the precursor alone, or a window's upper end, is therefore no sign that it's stable. In the other limit, if its carbon can also become graphite with no barrier, which may be too easy, the precursor alone still stops up to 650 °C in rev-vdW-DF2. Other residues, or fragments that don't reach bare C, can still shut the face, so that is no sign of stability either."}, {"member": "RhCp(CO)2", "note": "The precursor's carbon has no sink in the model's main runs, so any that stays shuts the face, and limits the growth by assumption. A lack of deposition by the precursor alone, or a window's upper end, is therefore no sign that it's stable. In the other limit, if its carbon can also become graphite with no barrier, which may be too easy, the precursor alone first goes on depositing at 400 °C in rev-vdW-DF2. Only bare C atoms and chains become graphite, so any other fragments can jam the face, and delay that by over 100 K.", "rev-vdW-DF2": 673.0, "r²SCAN+rVV10": 673.0, "optB88-vdW": 673.0, "RPBE": 598.0}, {"member": "RhH(CO)4", "note": "Perhaps lower in optB88-vdW and RPBE. The precursor's carbon has no sink in the model's main runs, so any that stays shuts the face, and limits the growth by assumption. A lack of deposition by the precursor alone, or a window's upper end, is therefore no sign that it's stable. In the other limit, if its carbon can also become graphite with no barrier, which may be too easy, the precursor alone first goes on depositing at 75 °C in rev-vdW-DF2. Only bare C atoms and chains become graphite, so any other fragments can jam the face, and delay that by over 100 K.", "rev-vdW-DF2": 348.0, "r²SCAN+rVV10": 373.0, "optB88-vdW": 323.0, "RPBE": 323.0}, {"member": "[RhCl(CO)2]2", "note": "The precursor's carbon has no sink in the model's main runs, so any that stays shuts the face, and limits the growth by assumption. A lack of deposition by the precursor alone, or a window's upper end, is therefore no sign that it's stable. In the other limit, if its carbon can also become graphite with no barrier, which may be too easy, the precursor alone first goes on depositing at 250 °C in rev-vdW-DF2. Only bare C atoms and chains become graphite, so any other fragments can jam the face, and delay that by over 100 K. RhCl3 (which is assumed to be as volatile as RhI3) leaves as fast as its vapour pressure in the model allows at 475 to 650 °C in rev-vdW-DF2; 550 to 650 °C in r²SCAN+rVV10; 525 to 650 °C in optB88-vdW. That rate is an upper bound, and the pressure can be several powers of ten off, so any etching, onset or end of growth there is unsure.", "rev-vdW-DF2": 523.0, "r²SCAN+rVV10": 573.0, "optB88-vdW": 523.0, "RPBE": 423.0}], "agreement": {"all methods but RPBE": {"on_each_member's_sign": {"agree": 17, "disagree": 0}, "on_each_pair's_order": {"agree": 101, "disagree": 1, "too_close_to_tell": 34}}, "all methods": {"on_each_member's_sign": {"agree": 17, "disagree": 0}, "on_each_pair's_order": {"agree": 91, "disagree": 8, "too_close_to_tell": 37}}, "r²SCAN+rVV10 against rev-vdW-DF2": {"on_each_member's_sign": {"agree": 17, "disagree": 0}, "on_each_pair's_order": {"agree": 108, "disagree": 0, "too_close_to_tell": 28}, "mean_difference": 26.5, "mean_absolute_difference_as_percent_of_the_mean_size": 4.8, "mean_absolute_difference_in_changes_between_members_as_percent_of_their_mean_size": 10.7}, "optB88-vdW against rev-vdW-DF2": {"on_each_member's_sign": {"agree": 17, "disagree": 0}, "on_each_pair's_order": {"agree": 105, "disagree": 1, "too_close_to_tell": 30}, "mean_difference": -1.47, "mean_absolute_difference_as_percent_of_the_mean_size": 3.4, "mean_absolute_difference_in_changes_between_members_as_percent_of_their_mean_size": 27.5}, "RPBE against rev-vdW-DF2": {"on_each_member's_sign": {"agree": 9, "disagree": 0}, "on_each_pair's_order": {"agree": 20, "disagree": 7, "too_close_to_tell": 9}, "mean_difference": -83.3, "mean_absolute_difference_as_percent_of_the_mean_size": 15.8, "mean_absolute_difference_in_changes_between_members_as_percent_of_their_mean_size": 62.9}}}, {"quantity": "the width of the film's window of self-limited growth up to 400 °C, in K (25 for each temperature in it)", "methods_and_checks": ["Our own mean-field simulations of thermal ALD on one face of the film, every 25 °C from 50 to 650 °C, with rate constants from plane-wave DFT: rev-vdW-DF2's structures and vibrations, and each functional's single points. Doses are 10 Pa of the precursor for 2 s and 100 Pa of each co-reactant for 10 s. optB88-vdW is close kin to rev-vdW-DF2, and RPBE has no dispersion, which can give a molecule a false barrier to landing. The model has only the film's own surface and buries free carbon only where a quantity says so, so it can miss the decomposition that ends a real window. It assumes that by-products never return, so that an uphill cycle can run, that a dose of Si or B limits itself, and that just one layer of a compound film can react in a cycle, and mixes freely. It also assumes that H and a co-reactant's own species don't crowd the precursor's, though in DFT's layers they do. Many windows rest on that, so a note gives rev-vdW-DF2's value with shared crowding where it differs. Each cycle has its own list of steps, whose choice can change a carbon-bearing precursor's growth hundreds of times, and decide whether there is any. A full layer can jam, since a step's products need their whole size in it, which can give a false lack of growth. Growth can be very sensitive to those sizes: making one residue 7% smaller cut one cycle's a hundredfold, and giving fragments that differ only in H their own sizes, in place of one, moved some onsets by over 200 K, in several functionals alike. Growth counts as the film's where it's near its composition, the precursor doesn't go on depositing with its residues, and no one foreign solid stays favoured, with over one atom a nm² of its foreign elements on the face, through all the doses (in unlimited growth, the precursor's) of the last cycle, or of most of the last ones where they swing. One usually is after some dose, so a real film may be impure. Growth doesn't count as self-limited where a longer dose of the precursor, or of a co-reactant with Al or Zn, was found to raise the deposit steeply, to several layers. All four functionals put every checked deposition from a halide, a carbonyl or RuO4 too far uphill, by about half of its enthalpy's mean size, so a lack of growth, or etching, may be false even where they agree. This model missed our pass mark against published processes (70% of each outcome right, and temperatures within 50 K, better than guessing their median and 75% in order). So did an earlier version, whose cases guided its changes. It ran at its own doses, on flat faces, and is fitted to no case, but wasn't built blind to any. Growth counted, self-limited or not, at any temperature that the paper tried, unless one foreign solid stayed favoured. The figures are rev-vdW-DF2's. Its new cases are too few for a pass. Of 6 processes that grew the metal, it grew it in 3, but all of those are just old cases with one more dose. In 6 that grew an oxide or a nitride, it grew no metal, but nothing else either. For 7 precursors, its temperatures of decomposition were a mean 219 K from the published ones (42% of the absolute temperature; +162 K with its sign), or 120 K (23%; +40 K) if their carbon can become graphite, against 85 K for guessing their median. Many of the published ones are only upper bounds, and one is disputed. On the old cases, which are no test of the changes, it grew the metal in 19 of the 24 that did (RPBE in 4, and rev-vdW-DF2 in 2 if every adsorbate crowds every other), and wrongly in 3 of the 11 that didn't. It was off by 78 K (16%; +58 K) in 18 lowest reported temperatures of growth, against 47 K for guessing, and by 267 K (50%; +255 K) in 8 of decomposition, or 126 K (24%; +37 K) with graphite, against 86 K. Temperatures outside 50 to 650 °C count as those ends, and without graphite 9 of the 15 precursors didn't decompose below 650 °C. Most of the processes that grew the metal burn the ligands of Ru, Rh or Ir, and none confirms the model's growth from a chloride, or of a silicide or an aluminide. The model also missed our pass mark on published processes for Co, Cu, Ni, Pt, W and four nitrides, with no silicide or aluminide among them. They were listed beforehand, but the model was then changed after runs on closely related cycles, and a few weren't calculated. In rev-vdW-DF2 it grew the metal in 13 of 15 that did (7 if every adsorbate crowds every other, and 4 in RPBE), though two of those were only a Cu precursor's own decomposition. The count stayed at 13 until more of nitrogen's steps were added, which made it 14, but that came after these results had been seen, so the gain is no test. It grew the metal in just 2 of 12 more that had been set aside as poorer tests. It grew a conducting nitride in 2 of 10 that did, and only from 450 °C. Of 28 that gave an oxide, another nitride or nothing, it wrongly grew the conductor in 11 (4 with that crowding), and nothing in 14. With O₂ or O₃ as the only co-reactant, all 12 processes of Co, Cu, Ni and W really gave oxides, but it gave the metal in 7. It was off by a mean 122 K (23% of the absolute temperature; +89 K with its sign) in 11 lowest reported temperatures of growth, most of all on the nitrides, against 79 K for guessing their median. In 11 temperatures of decomposition, many only bounds and none on Cu or Ni, it was off by 264 K (51%; +264 K), or 135 K (26%; +84 K) with graphite, against 66 K. Those figures count as 650 °C the 2 that didn't grow below that, and the 7 that didn't decompose (1 with graphite)."], "members": [{"member": "Rh(C2H4)2(acac)", "note": "With shared crowding, 0 K. The precursor's own deposition leaves 0 K of rev-vdW-DF2's window if its carbon can also become graphite with no barrier. At 350 °C rev-vdW-DF2 favours solid C after Rh(C2H4)2(acac), by 1.04 eV an atom; and RhO2 after N2O, by 0.07 eV an atom. The model keeps such atoms on top, for another dose to remove, so a real film may be less pure, or that solid. The precursor's carbon has no sink in the model's main runs, so any that stays shuts the face, and limits the growth by assumption. A lack of deposition by the precursor alone, or a window's upper end, is therefore no sign that it's stable. Only bare C atoms and chains become graphite, so any other fragments can jam the face, and delay that by over 100 K.", "r²SCAN+rVV10": 125.0, "optB88-vdW": 175.0, "RPBE": 0.0}, {"member": "Rh(C2H4)2Cp", "note": "With shared crowding, 25 K. The precursor's own deposition leaves 100 K of rev-vdW-DF2's window if its carbon can also become graphite with no barrier. At 350 °C rev-vdW-DF2 favours solid C after Rh(C2H4)2Cp, by 0.72 eV an atom; and RhO2 after N2O, by 0.07 eV an atom. The model keeps such atoms on top, for another dose to remove, so a real film may be less pure, or that solid. The precursor's carbon has no sink in the model's main runs, so any that stays shuts the face, and limits the growth by assumption. A lack of deposition by the precursor alone, or a window's upper end, is therefore no sign that it's stable. In the other limit, if its carbon can also become graphite with no barrier, which may be too easy, the precursor alone first goes on depositing at 350 °C in rev-vdW-DF2. Only bare C atoms and chains become graphite, so any other fragments can jam the face, and delay that by over 100 K.", "r²SCAN+rVV10": 100.0, "optB88-vdW": 175.0, "RPBE": 0.0}, {"member": "Rh(CH2CHCH2)(CO)2", "note": "The precursor's carbon has no sink in the model's main runs, so any that stays shuts the face, and limits the growth by assumption. A lack of deposition by the precursor alone, or a window's upper end, is therefore no sign that it's stable. In the other limit, if its carbon can also become graphite with no barrier, which may be too easy, the precursor alone first goes on depositing at 200 °C in rev-vdW-DF2. Only bare C atoms and chains become graphite, so any other fragments can jam the face, and delay that by over 100 K.", "r²SCAN+rVV10": 0.0, "optB88-vdW": 0.0, "RPBE": 0.0}, {"member": "Rh(CH2CHCH2)3", "note": "With shared crowding, 25 K. The precursor's own deposition leaves 0 K of rev-vdW-DF2's window if its carbon can also become graphite with no barrier. At 350 °C rev-vdW-DF2 favours solid C after Rh(CH2CHCH2)3, by 1.14 eV an atom; and RhO2 after N2O, by 0.07 eV an atom. The model keeps such atoms on top, for another dose to remove, so a real film may be less pure, or that solid. As the precursor lands, a ligand already lets go of much of its hold on the metal, so its binding includes that, and its first barriers aren't those of the whole molecule. Whether a search finds such a form is partly chance, and can make similar precursors' binding differ by over 2 eV. The precursor's carbon has no sink in the model's main runs, so any that stays shuts the face, and limits the growth by assumption. A lack of deposition by the precursor alone, or a window's upper end, is therefore no sign that it's stable. In the other limit, if its carbon can also become graphite with no barrier, which may be too easy, the precursor alone first goes on depositing at 175 °C in rev-vdW-DF2. Only bare C atoms and chains become graphite, so any other fragments can jam the face, and delay that by over 100 K.", "r²SCAN+rVV10": 125.0}, {"member": "Rh(CH2CHCHCH2)Cp", "note": "With shared crowding, 75 K. At 350 °C rev-vdW-DF2 favours solid C after Rh(CH2CHCHCH2)Cp, by 0.94 eV an atom; and RhO2 after N2O, by 0.07 eV an atom. The model keeps such atoms on top, for another dose to remove, so a real film may be less pure, or that solid. As the precursor lands, a ligand already lets go of much of its hold on the metal, so its binding includes that, and its first barriers aren't those of the whole molecule. Whether a search finds such a form is partly chance, and can make similar precursors' binding differ by over 2 eV. The precursor's carbon has no sink in the model's main runs, so any that stays shuts the face, and limits the growth by assumption. A lack of deposition by the precursor alone, or a window's upper end, is therefore no sign that it's stable. In the other limit, if its carbon can also become graphite with no barrier, which may be too easy, the precursor alone first goes on depositing at 450 °C in rev-vdW-DF2. Only bare C atoms and chains become graphite, so any other fragments can jam the face, and delay that by over 100 K.", "r²SCAN+rVV10": 100.0, "optB88-vdW": 175.0}, {"member": "Rh(EtCp)(CO)2", "note": "With shared crowding, 25 K. The precursor's own deposition leaves 75 K of rev-vdW-DF2's window if its carbon can also become graphite with no barrier. At 350 °C rev-vdW-DF2 favours solid C after Rh(EtCp)(CO)2, by 0.84 eV an atom; and RhO2 after N2O, by 0.07 eV an atom. The model keeps such atoms on top, for another dose to remove, so a real film may be less pure, or that solid. The precursor's carbon has no sink in the model's main runs, so any that stays shuts the face, and limits the growth by assumption. A lack of deposition by the precursor alone, or a window's upper end, is therefore no sign that it's stable. In the other limit, if its carbon can also become graphite with no barrier, which may be too easy, the precursor alone first goes on depositing at 325 °C in rev-vdW-DF2. Only bare C atoms and chains become graphite, so any other fragments can jam the face, and delay that by over 100 K. Growth counts as self-limited at 125 °C in RPBE, though it's unlimited at a lower temperature. Only thresholds tell the two apart, so it may still rise in step with the dose. Such swings need the model's uniform layer, and may not be real.", "r²SCAN+rVV10": 100.0, "RPBE": 0.0}, {"member": "Rh(EtCp)(chd)", "note": "With shared crowding, 25 K. The precursor's own deposition leaves 50 K of rev-vdW-DF2's window if its carbon can also become graphite with no barrier. At 350 °C rev-vdW-DF2 favours solid C after Rh(EtCp)(chd), by 0.73 eV an atom; and RhO2 after N2O, by 0.07 eV an atom. The model keeps such atoms on top, for another dose to remove, so a real film may be less pure, or that solid. The precursor's carbon has no sink in the model's main runs, so any that stays shuts the face, and limits the growth by assumption. A lack of deposition by the precursor alone, or a window's upper end, is therefore no sign that it's stable. In the other limit, if its carbon can also become graphite with no barrier, which may be too easy, the precursor alone first goes on depositing at 325 °C in rev-vdW-DF2. Only bare C atoms and chains become graphite, so any other fragments can jam the face, and delay that by over 100 K.", "r²SCAN+rVV10": 100.0, "optB88-vdW": 175.0, "RPBE": 0.0}, {"member": "Rh(EtCp)(cod)", "note": "With shared crowding, 25 K. The precursor's own deposition leaves 50 K of rev-vdW-DF2's window if its carbon can also become graphite with no barrier. At 350 °C rev-vdW-DF2 favours solid C after Rh(EtCp)(cod), by 0.76 eV an atom; and RhO2 after N2O, by 0.07 eV an atom. The model keeps such atoms on top, for another dose to remove, so a real film may be less pure, or that solid. The precursor's carbon has no sink in the model's main runs, so any that stays shuts the face, and limits the growth by assumption. A lack of deposition by the precursor alone, or a window's upper end, is therefore no sign that it's stable. In the other limit, if its carbon can also become graphite with no barrier, which may be too easy, the precursor alone first goes on depositing at 325 °C in rev-vdW-DF2. Only bare C atoms and chains become graphite, so any other fragments can jam the face, and delay that by over 100 K. At 250 °C in r²SCAN+rVV10 the cycles don't settle, but swing, and their mean is given. Such swings need the model's uniform layer, and may not be real.", "r²SCAN+rVV10": 100.0, "optB88-vdW": 175.0, "RPBE": 0.0}, {"member": "Rh(Me-amd)(CO)2", "note": "The precursor's own deposition leaves 0 K of rev-vdW-DF2's window if its carbon can also become graphite with no barrier. At 300 °C rev-vdW-DF2 favours solid C after Rh(Me-amd)(CO)2, by 1.10 eV an atom; and RhO2 after N2O, by 0.05 eV an atom. The model keeps such atoms on top, for another dose to remove, so a real film may be less pure, or that solid. Its outcome depends on steps whose tops weren't found. The precursor's carbon has no sink in the model's main runs, so any that stays shuts the face, and limits the growth by assumption. A lack of deposition by the precursor alone, or a window's upper end, is therefore no sign that it's stable. In the other limit, if its carbon can also become graphite with no barrier, which may be too easy, the precursor alone first goes on depositing at 275 °C in rev-vdW-DF2. Only bare C atoms and chains become graphite, so any other fragments can jam the face, and delay that by over 100 K. Only thresholds tell the two apart, so it may still rise in step with the dose. At 200 °C in rev-vdW-DF2, where no growth is given, Rh starts to deposit within 200 more cycles, though perhaps not as the pure film. A functional was run so long at one temperature at most, so growth may start late at others too. Such swings need the model's uniform layer, and may not be real.", "r²SCAN+rVV10": 0.0, "RPBE": 0.0}, {"member": "Rh(MeCp)(chd)", "note": "With shared crowding, 0 K. The precursor's own deposition leaves 100 K of rev-vdW-DF2's window if its carbon can also become graphite with no barrier. At 350 °C rev-vdW-DF2 favours solid C after Rh(MeCp)(chd), by 0.75 eV an atom; and RhO2 after N2O, by 0.07 eV an atom. The model keeps such atoms on top, for another dose to remove, so a real film may be less pure, or that solid. The precursor's carbon has no sink in the model's main runs, so any that stays shuts the face, and limits the growth by assumption. A lack of deposition by the precursor alone, or a window's upper end, is therefore no sign that it's stable. In the other limit, if its carbon can also become graphite with no barrier, which may be too easy, the precursor alone first goes on depositing at 375 °C in rev-vdW-DF2. Only bare C atoms and chains become graphite, so any other fragments can jam the face, and delay that by over 100 K. At 200 °C in rev-vdW-DF2; 250 °C in r²SCAN+rVV10 the cycles don't settle, but swing, and their mean is given. Such swings need the model's uniform layer, and may not be real.", "r²SCAN+rVV10": 100.0, "optB88-vdW": 175.0, "RPBE": 0.0}, {"member": "Rh(acac)(CO)2", "note": "With shared crowding, 50 K. The precursor's own deposition leaves 0 K of rev-vdW-DF2's window if its carbon can also become graphite with no barrier. At 275 °C rev-vdW-DF2 favours solid C after Rh(acac)(CO)2, by 1.15 eV an atom. The model keeps such atoms on top, for another dose to remove, so a real film may be less pure, or that solid. The precursor's carbon has no sink in the model's main runs, so any that stays shuts the face, and limits the growth by assumption. A lack of deposition by the precursor alone, or a window's upper end, is therefore no sign that it's stable. Only bare C atoms and chains become graphite, so any other fragments can jam the face, and delay that by over 100 K.", "optB88-vdW": 0.0}, {"member": "Rh(acac)(cod)", "note": "With shared crowding, 0 K. The precursor's own deposition leaves 100 K of rev-vdW-DF2's window if its carbon can also become graphite with no barrier. At 350 °C rev-vdW-DF2 favours solid C after Rh(acac)(cod), by 0.74 eV an atom; and RhO2 after N2O, by 0.07 eV an atom. The model keeps such atoms on top, for another dose to remove, so a real film may be less pure, or that solid. The precursor's carbon has no sink in the model's main runs, so any that stays shuts the face, and limits the growth by assumption. A lack of deposition by the precursor alone, or a window's upper end, is therefore no sign that it's stable. In the other limit, if its carbon can also become graphite with no barrier, which may be too easy, the precursor alone first goes on depositing at 375 °C in rev-vdW-DF2. Only bare C atoms and chains become graphite, so any other fragments can jam the face, and delay that by over 100 K. Such swings need the model's uniform layer, and may not be real.", "r²SCAN+rVV10": 100.0, "optB88-vdW": 175.0, "RPBE": 0.0}, {"member": "Rh(acac)3", "note": "With shared crowding, 0 K. The precursor's own deposition leaves 0 K of rev-vdW-DF2's window if its carbon can also become graphite with no barrier. At 350 °C rev-vdW-DF2 favours solid C after Rh(acac)3, by 0.84 eV an atom; and RhO2 after N2O, by 0.07 eV an atom. The model keeps such atoms on top, for another dose to remove, so a real film may be less pure, or that solid. The precursor's carbon has no sink in the model's main runs, so any that stays shuts the face, and limits the growth by assumption. A lack of deposition by the precursor alone, or a window's upper end, is therefore no sign that it's stable. Only bare C atoms and chains become graphite, so any other fragments can jam the face, and delay that by over 100 K.", "r²SCAN+rVV10": 125.0, "optB88-vdW": 175.0, "RPBE": 0.0}, {"member": "Rh(cod)Cp", "note": "With shared crowding, 0 K. The precursor's own deposition leaves 100 K of rev-vdW-DF2's window if its carbon can also become graphite with no barrier. At 350 °C rev-vdW-DF2 favours solid C after Rh(cod)Cp, by 0.73 eV an atom; and RhO2 after N2O, by 0.07 eV an atom. The model keeps such atoms on top, for another dose to remove, so a real film may be less pure, or that solid. The precursor's carbon has no sink in the model's main runs, so any that stays shuts the face, and limits the growth by assumption. A lack of deposition by the precursor alone, or a window's upper end, is therefore no sign that it's stable. In the other limit, if its carbon can also become graphite with no barrier, which may be too easy, the precursor alone first goes on depositing at 375 °C in rev-vdW-DF2. Only bare C atoms and chains become graphite, so any other fragments can jam the face, and delay that by over 100 K. At 250 °C in r²SCAN+rVV10 the cycles don't settle, but swing, and their mean is given. Such swings need the model's uniform layer, and may not be real.", "r²SCAN+rVV10": 100.0, "optB88-vdW": 175.0, "RPBE": 0.0}, {"member": "Rh(hfac)(CO)2", "note": "With shared crowding, 0 K. At 300 °C rev-vdW-DF2 favours solid C after Rh(hfac)(CO)2, by 0.35 eV an atom; and RhO2 after N2O, by 0.03 eV an atom. The model keeps such atoms on top, for another dose to remove, so a real film may be less pure, or that solid. The precursor's carbon has no sink in the model's main runs, so any that stays shuts the face, and limits the growth by assumption. A lack of deposition by the precursor alone, or a window's upper end, is therefore no sign that it's stable. In the other limit, if its carbon can also become graphite with no barrier, which may be too easy, the precursor alone still stops up to 650 °C in rev-vdW-DF2. Other residues, or fragments that don't reach bare C, can still shut the face, so that is no sign of stability either. ", "r²SCAN+rVV10": 200.0, "optB88-vdW": 175.0, "RPBE": 0.0}, {"member": "RhCp(CO)2", "note": "With shared crowding, 0 K. At 350 °C rev-vdW-DF2 favours solid C after RhCp(CO)2, by 0.85 eV an atom; and RhO2 after N2O, by 0.07 eV an atom. The model keeps such atoms on top, for another dose to remove, so a real film may be less pure, or that solid. The precursor's carbon has no sink in the model's main runs, so any that stays shuts the face, and limits the growth by assumption. A lack of deposition by the precursor alone, or a window's upper end, is therefore no sign that it's stable. In the other limit, if its carbon can also become graphite with no barrier, which may be too easy, the precursor alone first goes on depositing at 400 °C in rev-vdW-DF2. Only bare C atoms and chains become graphite, so any other fragments can jam the face, and delay that by over 100 K.", "r²SCAN+rVV10": 100.0, "optB88-vdW": 175.0}, {"member": "RhH(CO)4", "note": "With shared crowding, 0 K. The precursor's carbon has no sink in the model's main runs, so any that stays shuts the face, and limits the growth by assumption. A lack of deposition by the precursor alone, or a window's upper end, is therefore no sign that it's stable. In the other limit, if its carbon can also become graphite with no barrier, which may be too easy, the precursor alone first goes on depositing at 75 °C in rev-vdW-DF2. Only bare C atoms and chains become graphite, so any other fragments can jam the face, and delay that by over 100 K.", "RPBE": 0.0}, {"member": "RhH(PF3)4", "note": "Only thresholds tell the two apart, so it may still rise in step with the dose.", "r²SCAN+rVV10": 0.0, "optB88-vdW": 0.0, "RPBE": 0.0}, {"member": "[RhCl(CO)2]2", "note": "The precursor's carbon has no sink in the model's main runs, so any that stays shuts the face, and limits the growth by assumption. A lack of deposition by the precursor alone, or a window's upper end, is therefore no sign that it's stable. In the other limit, if its carbon can also become graphite with no barrier, which may be too easy, the precursor alone first goes on depositing at 250 °C in rev-vdW-DF2. Only bare C atoms and chains become graphite, so any other fragments can jam the face, and delay that by over 100 K. RhCl3 (which is assumed to be as volatile as RhI3) leaves as fast as its vapour pressure in the model allows at 475 to 650 °C in rev-vdW-DF2; 550 to 650 °C in r²SCAN+rVV10; 525 to 650 °C in optB88-vdW. That rate is an upper bound, and the pressure can be several powers of ten off, so any etching, onset or end of growth there is unsure.", "r²SCAN+rVV10": 0.0, "RPBE": 0.0}, {"member": "[RhCl(PF3)2]2", "note": "RhCl3 (which is assumed to be as volatile as RhI3) leaves as fast as its vapour pressure in the model allows at 550 to 625 °C in r²SCAN+rVV10; 525 °C in optB88-vdW. That rate is an upper bound, and the pressure can be several powers of ten off, so any etching, onset or end of growth there is unsure. ", "r²SCAN+rVV10": 0.0, "optB88-vdW": 0.0, "RPBE": 0.0}]}]}